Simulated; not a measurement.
{"series": "Reactions with H in the gas: abstraction, at a precursor's C–H", "what_changes": "the precursor, which may be a fragment of one or the product of its earlier exchanges, and may never have been made", "about": "These values are gathered from the members' own records, and the series may have further members that aren't given here. A pair of members is compared in the methods that have both. The methods disagree on it if two put it in opposite orders, each by more than any stated margin, and it's otherwise too close to tell if one is within that margin. Signs are counted likewise. A percentage is null where the mean size is within the margin. Agreement between methods doesn't show that they're right.", "quantities": [{"quantity": "the reaction's enthalpy at 298 K, in kJ/mol", "methods_and_checks": ["Single points in def2-TZVPD in PySCF, on ωB97X-D3(BJ) structures (or in a few cases ωB97X-V's) that the learned potential OrbMol-v2 proposed, with harmonic thermal terms. Each is one reaction of free molecules in the gas, which was listed by rule, and the pair may react faster in another way. Against measurements on small molecules, ωB97M-V missed three of our five marks. Its reaction enthalpies are off by 7 kJ/mol on average (8%) in 27 cases with no transition metal, which passed, and by 20 (24%) in 14 with one, which missed. Its 16 rates of abstraction are off threefold on average, which passed. Its 12 other rates are off twentyfold, and their changes between like cases by 106%, which missed. The worst are its only two of transition metals: Ti(NMe2)4 with NH3 is ten million times too slow, for no known reason, and Fe(CO)4 with H2, which changes spin, 20,000 times too fast. Its 20 activation energies are off by 7 kJ/mol (42%), which missed. In that order CCSD(T), which lacks that Ti case, is off by 6%, 16%, elevenfold, eightfold and 21%. Four more cases have no calculated rate. Nearly all the rates are of silanes and germanes, and none is of Mo, W, Ru, Rh or Ir, nor of an exchange between centres, a silylation, an addition to an oxo or a transfer of O."], "members": [{"member": "Al(C2H5)3 + H → Al(C2H4)(C2H5)2 + H2", "ωB97M-V": -71.4, "PW6B95-D3(BJ)": -82.9, "PBE0-D3(BJ)": -71.2, "r²SCAN-D4": -88.9}, {"member": "Al(C2H5)3 + H → Al(CH3CH)(C2H5)2 + H2", "ωB97M-V": -45.3, "PW6B95-D3(BJ)": -49.6, "PBE0-D3(BJ)": -42.5, "r²SCAN-D4": -62.1}, {"member": "Al(CH3)2Cl + H → Al(CH2)(CH3)Cl + H2", "ωB97M-V": -17.3, "PW6B95-D3(BJ)": -18.7, "PBE0-D3(BJ)": -12.9, "r²SCAN-D4": -31.8}, {"member": "Al(CH3)3 + H → Al(CH2)(CH3)2 + H2", "ωB97M-V": -20.5, "PW6B95-D3(BJ)": -22.0, "PBE0-D3(BJ)": -16.0, "r²SCAN-D4": -34.7}, {"member": "Al(CH3CH(CH3)O)(CH3)2 + H → Al(CH3C(CH3)O)(CH3)2 + H2", "ωB97M-V": -45.5, "PW6B95-D3(BJ)": -55.2, "PBE0-D3(BJ)": -48.3, "r²SCAN-D4": -65.9}, {"member": "Al(CH3CH(CH3)O)(CH3)2 + H → Al(CH3CH(CH2)O)(CH3)2 + H2", "ωB97M-V": -2.4, "PW6B95-D3(BJ)": -5.7, "PBE0-D3(BJ)": -0.9, "r²SCAN-D4": -20.2}, {"member": "Al(CH3CH(CH3)O)(CH3)2 + H → Al(CH3CH(CH3)O)(CH2)(CH3) + H2", "ωB97M-V": -16.7, "PW6B95-D3(BJ)": -18.4, "PBE0-D3(BJ)": -12.5, "r²SCAN-D4": -31.4}, {"member": "Al(N(CH3)2)3 + H → Al(CH3NCH2)(N(CH3)2)2 + H2", "ωB97M-V": -54.3, "PW6B95-D3(BJ)": -59.5, "PBE0-D3(BJ)": -51.0, "r²SCAN-D4": -68.2}, {"member": "AlH(CH3)2 + H → AlH(CH2)(CH3) + H2", "ωB97M-V": -20.7, "PW6B95-D3(BJ)": -22.2, "PBE0-D3(BJ)": -16.1, "r²SCAN-D4": -34.8}, {"member": "B(CH3)3 + H → B(CH2)(CH3)2 + H2", "ωB97M-V": -30.4, "PW6B95-D3(BJ)": -32.4, "PBE0-D3(BJ)": -25.6, "r²SCAN-D4": -42.7}, {"member": "Co(EtCp)2 + H → Co(cyclo[C(CH2CH2)CHCHCHCH])(EtCp) + H2 (EtCp is ethylcyclopentadienyl, C7H9) (Co(cyclo[C(CH2CH2)CHCHCHCH])(EtCp) as a triplet)", "note": "Its own record has doubts.", "ωB97M-V": -9.4, "PW6B95-D3(BJ)": -12.1, "PBE0-D3(BJ)": -8.0, "r²SCAN-D4": -28.2}, {"member": "Co(EtCp)2 + H → Co(cyclo[C(CHCH3)CHCHCHCH])(EtCp) + H2 (EtCp is ethylcyclopentadienyl, C7H9) (Co(cyclo[C(CHCH3)CHCHCHCH])(EtCp) as a triplet)", "ωB97M-V": -69.2, "PW6B95-D3(BJ)": -72.1, "PBE0-D3(BJ)": -74.0, "r²SCAN-D4": -78.7}, {"member": "Co(Me-amd)2 + H → Co(CH3NC(CH2)NCH3)(Me-amd) + H2 (Me-amd is N,N'-dimethylacetamidinate, C4H9N2) (Co(Me-amd)2 as a quartet) (Co(CH3NC(CH2)NCH3)(Me-amd) as a quintet)", "note": "Its own record has doubts.", "ωB97M-V": -21.6, "PW6B95-D3(BJ)": -26.9, "PBE0-D3(BJ)": -20.6, "r²SCAN-D4": -42.1}, {"member": "Co(Me-amd)2 + H → Co(CH3NC(CH3)NCH2)(Me-amd) + H2 (Me-amd is N,N'-dimethylacetamidinate, C4H9N2) (Co(Me-amd)2 as a quartet) (Co(CH3NC(CH3)NCH2)(Me-amd) as a triplet)", "note": "Its own record has doubts.", "ωB97M-V": -77.9, "PW6B95-D3(BJ)": -88.5, "PBE0-D3(BJ)": -72.7, "r²SCAN-D4": -116.5}, {"member": "Co(acac)2 + H → Co(CH3C(O)CHC(CH2)O)(acac) + H2 (acac is acetylacetonate, C5H7O2) (Co(acac)2 as a quartet) (Co(CH3C(O)CHC(CH2)O)(acac) as a quintet)", "ωB97M-V": -37.1, "PW6B95-D3(BJ)": -45.3, "PBE0-D3(BJ)": -37.8, "r²SCAN-D4": -61.7}, {"member": "Co(acac)3 + H → Co(CH3C(O)CHC(CH2)O)(acac)2 + H2 (acac is acetylacetonate, C5H7O2)", "ωB97M-V": -33.3, "PW6B95-D3(BJ)": -40.4, "PBE0-D3(BJ)": -33.1, "r²SCAN-D4": -55.3}, {"member": "Co(iPr-amd)2 + H → Co(CH3CH(CH3)NC(CH2)NCH(CH3)CH3)(iPr-amd) + H2 (iPr-amd is N,N'-diisopropylacetamidinate, C8H17N2) (Co(iPr-amd)2 as a quartet) (Co(CH3CH(CH3)NC(CH2)NCH(CH3)CH3)(iPr-amd) as a quintet)", "ωB97M-V": -22.0, "PW6B95-D3(BJ)": -27.7, "PBE0-D3(BJ)": -21.3, "r²SCAN-D4": -42.7}, {"member": "Co(iPr-amd)2 + H → Co(CH3CH(CH3)NC(CH3)NC(CH3)CH3)(iPr-amd) + H2 (iPr-amd is N,N'-diisopropylacetamidinate, C8H17N2) (Co(iPr-amd)2 as a quartet) (Co(CH3CH(CH3)NC(CH3)NC(CH3)CH3)(iPr-amd) as a triplet)", "note": "Its own record has doubts.", "ωB97M-V": -87.4, "PW6B95-D3(BJ)": -100.8, "PBE0-D3(BJ)": -85.0, "r²SCAN-D4": -131.0}, {"member": "Co(tmeda)Cl2 + H → Co(CH3N(CH2)CH2CH2N(CH3)CH3)Cl2 + H2 (tmeda is tetramethylethylenediamine, C6H16N2) (Co(tmeda)Cl2 as a quartet) (Co(CH3N(CH2)CH2CH2N(CH3)CH3)Cl2 as a triplet)", "note": "Its own record has doubts.", "ωB97M-V": -66.3, "PW6B95-D3(BJ)": -82.1, "PBE0-D3(BJ)": -67.4, "r²SCAN-D4": -117.0}, {"member": "Co(tmeda)Cl2 + H → Co(CH3N(CH3)CH2CHN(CH3)CH3)Cl2 + H2 (tmeda is tetramethylethylenediamine, C6H16N2) (Co(tmeda)Cl2 as a quartet) (Co(CH3N(CH3)CH2CHN(CH3)CH3)Cl2 as a triplet)", "note": "Its own record has doubts.", "ωB97M-V": -35.0, "PW6B95-D3(BJ)": -58.3, "PBE0-D3(BJ)": -42.8, "r²SCAN-D4": -77.1}, {"member": "Cu(Me-amd) + H → Cu(CH3NC(CH2)NCH3) + H2 (Me-amd is N,N'-dimethylacetamidinate, C4H9N2)", "ωB97M-V": -26.5, "PW6B95-D3(BJ)": -32.7, "PBE0-D3(BJ)": -26.5, "r²SCAN-D4": -50.7}, {"member": "Cu(Me-amd) + H → Cu(CH3NC(CH3)NCH2) + H2 (Me-amd is N,N'-dimethylacetamidinate, C4H9N2)", "note": "Its own record has doubts.", "ωB97M-V": -96.1, "PW6B95-D3(BJ)": -110.1, "PBE0-D3(BJ)": -103.7, "r²SCAN-D4": -139.5}, {"member": "Cu(P(CH3)3)(acac) + H → Cu(CH3C(O)CHC(CH2)O)(P(CH3)3) + H2 (acac is acetylacetonate, C5H7O2)", "ωB97M-V": -34.9, "PW6B95-D3(BJ)": -42.7, "PBE0-D3(BJ)": -35.3, "r²SCAN-D4": -57.3}, {"member": "Cu(P(CH3)3)(acac) + H → Cu(P(CH2)(CH3)2)(acac) + H2 (acac is acetylacetonate, C5H7O2)", "ωB97M-V": -13.4, "PW6B95-D3(BJ)": -27.8, "PBE0-D3(BJ)": -16.6, "r²SCAN-D4": -41.1}, {"member": "Cu(P(CH3)3)Cp + H → Cu(P(CH2)(CH3)2)Cp + H2 (Cp is cyclopentadienyl, C5H5)", "ωB97M-V": -9.5, "PW6B95-D3(BJ)": -17.5, "PBE0-D3(BJ)": -10.5, "r²SCAN-D4": -33.1}, {"member": "Cu(acac)2 + H → Cu(CH3C(O)CHC(CH2)O)(acac) + H2 (acac is acetylacetonate, C5H7O2) (Cu(CH3C(O)CHC(CH2)O)(acac) as a triplet)", "ωB97M-V": -35.2, "PW6B95-D3(BJ)": -42.9, "PBE0-D3(BJ)": -34.9, "r²SCAN-D4": -56.4}, {"member": "Cu(dmap)2 + H → Cu(CH3N(CH2)CH2CH(CH3)O)(dmap) + H2 (dmap is 1-dimethylamino-2-propoxide, C5H12NO)", "note": "Its own record has doubts.", "ωB97M-V": -97.8, "PW6B95-D3(BJ)": -115.5, "PBE0-D3(BJ)": -107.5, "r²SCAN-D4": -155.7}, {"member": "Cu(dmap)2 + H → Cu(CH3N(CH3)CH2C(CH3)O)(dmap) + H2 (dmap is 1-dimethylamino-2-propoxide, C5H12NO)", "note": "Its own record has doubts.", "ωB97M-V": -160.5, "PW6B95-D3(BJ)": -156.8, "PBE0-D3(BJ)": -130.7, "r²SCAN-D4": -129.7}, {"member": "Cu(dmap)2 + H → Cu(CH3N(CH3)CH2CH(CH2)O)(dmap) + H2 (dmap is 1-dimethylamino-2-propoxide, C5H12NO)", "note": "Its own record has doubts.", "ωB97M-V": -11.4, "PW6B95-D3(BJ)": -21.7, "PBE0-D3(BJ)": -13.2, "r²SCAN-D4": -55.2}, {"member": "Cu(dmap)2 + H → Cu(CH3N(CH3)CHCH(CH3)O)(dmap) + H2 (dmap is 1-dimethylamino-2-propoxide, C5H12NO)", "ωB97M-V": -71.5, "PW6B95-D3(BJ)": -89.0, "PBE0-D3(BJ)": -77.0, "r²SCAN-D4": -121.0}, {"member": "Cu(hfac)(cod) + H → Cu(cyclo[CH2CH2CHCHCH2CHCHCH])(hfac) + H2 (cod is 1,5-cyclooctadiene, C8H12) (hfac is hexafluoroacetylacetonate, C5HO2F6)", "ωB97M-V": -69.5, "PW6B95-D3(BJ)": -81.4, "PBE0-D3(BJ)": -70.8, "r²SCAN-D4": -91.1}, {"member": "Cu(hfac)(vtms) + H → Cu(Si(CH2)(CH3)2(CHCH2))(hfac) + H2 (vtms is vinyltrimethylsilane, SiC5H12) (hfac is hexafluoroacetylacetonate, C5HO2F6)", "ωB97M-V": -7.1, "PW6B95-D3(BJ)": -15.0, "PBE0-D3(BJ)": -2.5, "r²SCAN-D4": -16.1}, {"member": "Cu(iPr-amd) + H → Cu(CH3CH(CH3)NC(CH2)NCH(CH3)CH3) + H2 (iPr-amd is N,N'-diisopropylacetamidinate, C8H17N2)", "ωB97M-V": -26.8, "PW6B95-D3(BJ)": -33.2, "PBE0-D3(BJ)": -27.0, "r²SCAN-D4": -51.4}, {"member": "Cu(iPr-amd) + H → Cu(CH3CH(CH3)NC(CH3)NC(CH3)CH3) + H2 (iPr-amd is N,N'-diisopropylacetamidinate, C8H17N2)", "note": "Its own record has doubts.", "ωB97M-V": -88.1, "PW6B95-D3(BJ)": -105.2, "PBE0-D3(BJ)": -98.8, "r²SCAN-D4": -137.2}, {"member": "Ga(C2H5)3 + H → Ga(C2H4)(C2H5)2 + H2", "ωB97M-V": -59.0, "PW6B95-D3(BJ)": -69.0, "PBE0-D3(BJ)": -56.0, "r²SCAN-D4": -74.7}, {"member": "Ga(C2H5)3 + H → Ga(CH3CH)(C2H5)2 + H2", "ωB97M-V": -40.1, "PW6B95-D3(BJ)": -44.2, "PBE0-D3(BJ)": -37.5, "r²SCAN-D4": -57.5}, {"member": "Ga(CH3)3 + H → Ga(CH2)(CH3)2 + H2", "ωB97M-V": -16.0, "PW6B95-D3(BJ)": -17.3, "PBE0-D3(BJ)": -11.9, "r²SCAN-D4": -31.0}, {"member": "Hf(CH3O)4 + H → Hf(CH3O)3(HCHO) + H2", "ωB97M-V": -38.9, "PW6B95-D3(BJ)": -43.4, "PBE0-D3(BJ)": -37.2, "r²SCAN-D4": -55.8}, {"member": "Hf(N(CH3)2)3Cp + H → Hf(CH3NCH2)(N(CH3)2)2Cp + H2 (Cp is cyclopentadienyl, C5H5)", "ωB97M-V": -64.9, "PW6B95-D3(BJ)": -72.3, "PBE0-D3(BJ)": -59.3, "r²SCAN-D4": -77.2}, {"member": "Hf(N(CH3)2)4 + H → Hf(CH3NCH2)(N(CH3)2)3 + H2", "ωB97M-V": -59.7, "PW6B95-D3(BJ)": -66.1, "PBE0-D3(BJ)": -56.0, "r²SCAN-D4": -74.0}, {"member": "In(CH3)3 + H → In(CH2)(CH3)2 + H2", "ωB97M-V": -12.3, "PW6B95-D3(BJ)": -13.3, "PBE0-D3(BJ)": -8.1, "r²SCAN-D4": -27.2}, {"member": "Ir(EtCp)(CO)2 + H → Ir(cyclo[C(CH2CH2)CHCHCHCH])(CO)2 + H2 (EtCp is ethylcyclopentadienyl, C7H9)", "ωB97M-V": -7.5, "PW6B95-D3(BJ)": -9.8, "PBE0-D3(BJ)": -5.7, "r²SCAN-D4": -25.9}, {"member": "Ir(EtCp)(CO)2 + H → Ir(cyclo[C(CHCH3)CHCHCHCH])(CO)2 + H2 (EtCp is ethylcyclopentadienyl, C7H9)", "ωB97M-V": -58.5, "PW6B95-D3(BJ)": -71.0, "PBE0-D3(BJ)": -61.8, "r²SCAN-D4": -83.9}, {"member": "Ir(EtCp)(chd) + H → Ir(cyclo[C(CH2CH2)CHCHCHCH])(chd) + H2 (EtCp is ethylcyclopentadienyl, C7H9) (chd is 1,3-cyclohexadiene, C6H8)", "ωB97M-V": -8.3, "PW6B95-D3(BJ)": -10.9, "PBE0-D3(BJ)": -6.8, "r²SCAN-D4": -27.0}, {"member": "Ir(EtCp)(chd) + H → Ir(cyclo[C(CHCH3)CHCHCHCH])(chd) + H2 (EtCp is ethylcyclopentadienyl, C7H9) (chd is 1,3-cyclohexadiene, C6H8)", "ωB97M-V": -52.3, "PW6B95-D3(BJ)": -63.7, "PBE0-D3(BJ)": -56.3, "r²SCAN-D4": -79.5}, {"member": "Ir(EtCp)(chd) + H → Ir(cyclo[CH2CHCHCHCHCH])(EtCp) + H2 (EtCp is ethylcyclopentadienyl, C7H9) (chd is 1,3-cyclohexadiene, C6H8)", "ωB97M-V": -54.1, "PW6B95-D3(BJ)": -64.2, "PBE0-D3(BJ)": -54.0, "r²SCAN-D4": -75.7}, {"member": "Ir(EtCp)(cod) + H → Ir(cyclo[C(CH2CH2)CHCHCHCH])(cod) + H2 (EtCp is ethylcyclopentadienyl, C7H9) (cod is 1,5-cyclooctadiene, C8H12)", "ωB97M-V": -7.7, "PW6B95-D3(BJ)": -10.4, "PBE0-D3(BJ)": -6.3, "r²SCAN-D4": -26.4}, {"member": "Ir(EtCp)(cod) + H → Ir(cyclo[C(CHCH3)CHCHCHCH])(cod) + H2 (EtCp is ethylcyclopentadienyl, C7H9) (cod is 1,5-cyclooctadiene, C8H12)", "ωB97M-V": -54.5, "PW6B95-D3(BJ)": -65.6, "PBE0-D3(BJ)": -58.1, "r²SCAN-D4": -81.2}, {"member": "Ir(EtCp)(cod) + H → Ir(cyclo[CH2CH2CHCHCH2CHCHCH])(EtCp) + H2 (EtCp is ethylcyclopentadienyl, C7H9) (cod is 1,5-cyclooctadiene, C8H12)", "ωB97M-V": -47.1, "PW6B95-D3(BJ)": -56.2, "PBE0-D3(BJ)": -47.5, "r²SCAN-D4": -68.9}, {"member": "Ir(Me-amd)(CO)2 + H → Ir(CH3NC(CH2)NCH3)(CO)2 + H2 (Me-amd is N,N'-dimethylacetamidinate, C4H9N2)", "note": "Its own record has doubts.", "ωB97M-V": -28.3, "PW6B95-D3(BJ)": -37.2, "PBE0-D3(BJ)": -30.0, "r²SCAN-D4": -54.0}, {"member": "Ir(Me-amd)(CO)2 + H → Ir(CH3NC(CH3)NCH2)(CO)2 + H2 (Me-amd is N,N'-dimethylacetamidinate, C4H9N2)", "ωB97M-V": -70.3, "PW6B95-D3(BJ)": -80.4, "PBE0-D3(BJ)": -70.5, "r²SCAN-D4": -89.4}, {"member": "Ir(MeCp)(chd) + H → Ir(cyclo[C(CH2)CHCHCHCH])(chd) + H2 (MeCp is methylcyclopentadienyl, C6H7) (chd is 1,3-cyclohexadiene, C6H8)", "ωB97M-V": -41.9, "PW6B95-D3(BJ)": -52.7, "PBE0-D3(BJ)": -43.5, "r²SCAN-D4": -66.6}, {"member": "Ir(MeCp)(chd) + H → Ir(cyclo[CH2CHCHCHCHCH])(MeCp) + H2 (MeCp is methylcyclopentadienyl, C6H7) (chd is 1,3-cyclohexadiene, C6H8)", "ωB97M-V": -54.9, "PW6B95-D3(BJ)": -65.1, "PBE0-D3(BJ)": -54.3, "r²SCAN-D4": -76.3}, {"member": "Ir(MeCp)(cod) + H → Ir(cyclo[C(CH2)CHCHCHCH])(cod) + H2 (MeCp is methylcyclopentadienyl, C6H7) (cod is 1,5-cyclooctadiene, C8H12)", "ωB97M-V": -44.4, "PW6B95-D3(BJ)": -55.3, "PBE0-D3(BJ)": -46.5, "r²SCAN-D4": -69.6}, {"member": "Ir(MeCp)(cod) + H → Ir(cyclo[CH2CH2CHCHCH2CHCHCH])(MeCp) + H2 (MeCp is methylcyclopentadienyl, C6H7) (cod is 1,5-cyclooctadiene, C8H12)", "ωB97M-V": -46.8, "PW6B95-D3(BJ)": -55.9, "PBE0-D3(BJ)": -47.2, "r²SCAN-D4": -68.5}, {"member": "Ir(acac)(CO)2 + H → Ir(CH3C(O)CHC(CH2)O)(CO)2 + H2 (acac is acetylacetonate, C5H7O2)", "ωB97M-V": -36.2, "PW6B95-D3(BJ)": -44.4, "PBE0-D3(BJ)": -36.5, "r²SCAN-D4": -58.2}, {"member": "Ir(acac)(cod) + H → Ir(CH3C(O)CHC(CH2)O)(cod) + H2 (acac is acetylacetonate, C5H7O2) (cod is 1,5-cyclooctadiene, C8H12)", "ωB97M-V": -36.5, "PW6B95-D3(BJ)": -45.1, "PBE0-D3(BJ)": -37.1, "r²SCAN-D4": -59.1}, {"member": "Ir(acac)(cod) + H → Ir(cyclo[CH2CH2CHCHCH2CHCHCH])(acac) + H2 (acac is acetylacetonate, C5H7O2) (cod is 1,5-cyclooctadiene, C8H12)", "ωB97M-V": -49.4, "PW6B95-D3(BJ)": -58.0, "PBE0-D3(BJ)": -48.3, "r²SCAN-D4": -69.4}, {"member": "Ir(acac)3 + H → Ir(CH3C(O)CHC(CH2)O)(acac)2 + H2 (acac is acetylacetonate, C5H7O2)", "ωB97M-V": -35.5, "PW6B95-D3(BJ)": -45.0, "PBE0-D3(BJ)": -37.7, "r²SCAN-D4": -62.2}, {"member": "Ir(cod)Cp + H → Ir(cyclo[CH2CH2CHCHCH2CHCHCH])Cp + H2 (cod is 1,5-cyclooctadiene, C8H12) (Cp is cyclopentadienyl, C5H5)", "ωB97M-V": -46.7, "PW6B95-D3(BJ)": -55.8, "PBE0-D3(BJ)": -47.0, "r²SCAN-D4": -68.3}, {"member": "Mo((CH3)3CN)2(N(CH3)2)2 + H → Mo((CH3)3CN)2(CH3NCH2)(N(CH3)2) + H2", "ωB97M-V": -63.2, "PW6B95-D3(BJ)": -71.5, "PBE0-D3(BJ)": -61.3, "r²SCAN-D4": -80.4}, {"member": "Mo((CH3)3CN)2(N(CH3)2)2 + H → Mo(CH3C(CH2)(CH3)N)((CH3)3CN)(N(CH3)2)2 + H2", "note": "Its own record has doubts.", "ωB97M-V": -1.0, "PW6B95-D3(BJ)": -5.3, "PBE0-D3(BJ)": -0.6, "r²SCAN-D4": -21.3}, {"member": "Mo((CH3)3CN)2Cl2 + H → Mo(CH3C(CH2)(CH3)N)((CH3)3CN)Cl2 + H2", "note": "Its own record has doubts.", "ωB97M-V": -2.5, "PW6B95-D3(BJ)": -5.7, "PBE0-D3(BJ)": -1.1, "r²SCAN-D4": -21.3}, {"member": "Mo(N(CH3)2)4 + H → Mo(CH3NCH2)(N(CH3)2)3 + H2", "note": "Its own record has doubts.", "ωB97M-V": -130.8, "PW6B95-D3(BJ)": -143.4, "PBE0-D3(BJ)": -133.9, "r²SCAN-D4": -161.4}, {"member": "Mo(PhEt)2 + H → Mo(cyclo[C(CH2CH2)CHCHCHCHCH])(PhEt) + H2 (PhEt is ethylbenzene, C8H10)", "ωB97M-V": -7.6, "PW6B95-D3(BJ)": -12.3, "PBE0-D3(BJ)": -5.9, "r²SCAN-D4": -25.8}, {"member": "Mo(PhEt)2 + H → Mo(cyclo[C(CHCH3)CHCHCHCHCH])(PhEt) + H2 (PhEt is ethylbenzene, C8H10)", "ωB97M-V": -62.3, "PW6B95-D3(BJ)": -73.7, "PBE0-D3(BJ)": -62.9, "r²SCAN-D4": -85.5}, {"member": "Mo(PhMe)2 + H → Mo(cyclo[C(CH2)CHCHCHCHCH])(PhMe) + H2 (PhMe is toluene, C7H8)", "ωB97M-V": -67.9, "PW6B95-D3(BJ)": -59.9, "PBE0-D3(BJ)": -59.8, "r²SCAN-D4": -79.6}, {"member": "Mo(acac)3 + H → Mo(CH3C(O)CHC(CH2)O)(acac)2 + H2 (acac is acetylacetonate, C5H7O2) (Mo(acac)3 as a quartet) (Mo(CH3C(O)CHC(CH2)O)(acac)2 as a triplet)", "ωB97M-V": -68.9, "PW6B95-D3(BJ)": -82.8, "PBE0-D3(BJ)": -63.5, "r²SCAN-D4": -89.7}, {"member": "MoH2(EtCp)2 + H → MoH2(cyclo[C(CH2CH2)CHCHCHCH])(EtCp) + H2 (EtCp is ethylcyclopentadienyl, C7H9)", "ωB97M-V": -6.5, "PW6B95-D3(BJ)": -10.1, "PBE0-D3(BJ)": -5.7, "r²SCAN-D4": -24.8}, {"member": "MoH2(EtCp)2 + H → MoH2(cyclo[C(CHCH3)CHCHCHCH])(EtCp) + H2 (EtCp is ethylcyclopentadienyl, C7H9)", "ωB97M-V": -55.3, "PW6B95-D3(BJ)": -68.3, "PBE0-D3(BJ)": -59.4, "r²SCAN-D4": -82.5}, {"member": "MoO2(acac)2 + H → MoO2(CH3C(O)CHC(CH2)O)(acac) + H2 (acac is acetylacetonate, C5H7O2)", "ωB97M-V": -42.6, "PW6B95-D3(BJ)": -49.6, "PBE0-D3(BJ)": -41.6, "r²SCAN-D4": -61.0}, {"member": "Nb((CH3)3CN)(N(CH3)2)3 + H → Nb((CH3)3CN)(CH3NCH2)(N(CH3)2)2 + H2", "ωB97M-V": -61.7, "PW6B95-D3(BJ)": -67.7, "PBE0-D3(BJ)": -58.6, "r²SCAN-D4": -76.3}, {"member": "Nb((CH3)3CN)(N(CH3)2)3 + H → Nb(CH3C(CH2)(CH3)N)(N(CH3)2)3 + H2", "ωB97M-V": 3.0, "PW6B95-D3(BJ)": -0.9, "PBE0-D3(BJ)": 2.2, "r²SCAN-D4": -19.1}, {"member": "Nb(CH3)3Cl2 + H → Nb(CH2)(CH3)2Cl2 + H2", "note": "Its own record has doubts.", "ωB97M-V": -26.0, "PW6B95-D3(BJ)": -31.4, "PBE0-D3(BJ)": -24.2, "r²SCAN-D4": -43.0}, {"member": "Nb(CH3O)5 + H → Nb(CH3O)4(HCHO) + H2", "ωB97M-V": -44.5, "PW6B95-D3(BJ)": -52.6, "PBE0-D3(BJ)": -45.4, "r²SCAN-D4": -65.1}, {"member": "Nb(N(CH3)2)5 + H → Nb(CH3NCH2)(N(CH3)2)4 + H2", "ωB97M-V": -121.7, "PW6B95-D3(BJ)": -110.6, "PBE0-D3(BJ)": -96.7, "r²SCAN-D4": -92.2}, {"member": "Ni(EtCp)2 + H → Ni(cyclo[C(CH2CH2)CHCHCHCH])(EtCp) + H2 (EtCp is ethylcyclopentadienyl, C7H9) (Ni(EtCp)2 as a triplet)", "note": "Its own record has doubts.", "ωB97M-V": -0.7, "PW6B95-D3(BJ)": -11.9, "PBE0-D3(BJ)": -9.1, "r²SCAN-D4": -59.5}, {"member": "Ni(EtCp)2 + H → Ni(cyclo[C(CHCH3)CHCHCHCH])(EtCp) + H2 (EtCp is ethylcyclopentadienyl, C7H9) (Ni(EtCp)2 as a triplet)", "ωB97M-V": -83.1, "PW6B95-D3(BJ)": -87.4, "PBE0-D3(BJ)": -82.2, "r²SCAN-D4": -111.4}, {"member": "Ni(Me-amd)2 + H → Ni(CH3NC(CH2)NCH3)(Me-amd) + H2 (Me-amd is N,N'-dimethylacetamidinate, C4H9N2)", "ωB97M-V": -23.5, "PW6B95-D3(BJ)": -33.4, "PBE0-D3(BJ)": -28.4, "r²SCAN-D4": -56.8}, {"member": "Ni(Me-amd)2 + H → Ni(CH3NC(CH3)NCH2)(Me-amd) + H2 (Me-amd is N,N'-dimethylacetamidinate, C4H9N2)", "note": "Its own record has doubts.", "ωB97M-V": -89.2, "PW6B95-D3(BJ)": -94.0, "PBE0-D3(BJ)": -80.8, "r²SCAN-D4": -96.5}, {"member": "Ni(acac)2 + H → Ni(CH3C(O)CHC(CH2)O)(acac) + H2 (acac is acetylacetonate, C5H7O2) (Ni(acac)2 as a triplet) (Ni(CH3C(O)CHC(CH2)O)(acac) as a quartet)", "note": "Its own record has doubts.", "ωB97M-V": -37.2, "PW6B95-D3(BJ)": -45.0, "PBE0-D3(BJ)": -37.1, "r²SCAN-D4": -59.3}, {"member": "Ni(dmap)2 + H → Ni(CH3N(CH2)CH2CH(CH3)O)(dmap) + H2 (dmap is 1-dimethylamino-2-propoxide, C5H12NO)", "note": "Its own record has doubts.", "ωB97M-V": -49.7, "PW6B95-D3(BJ)": -66.8, "PBE0-D3(BJ)": -67.7, "r²SCAN-D4": -95.4}, {"member": "Ni(dmap)2 + H → Ni(CH3N(CH3)CH2C(CH3)O)(dmap) + H2 (dmap is 1-dimethylamino-2-propoxide, C5H12NO)", "ωB97M-V": -93.6, "PW6B95-D3(BJ)": -102.3, "PBE0-D3(BJ)": -84.5, "r²SCAN-D4": -83.3}, {"member": "Ni(dmap)2 + H → Ni(CH3N(CH3)CH2CH(CH2)O)(dmap) + H2 (dmap is 1-dimethylamino-2-propoxide, C5H12NO)", "note": "Its own record has doubts.", "ωB97M-V": -3.1, "PW6B95-D3(BJ)": -6.5, "PBE0-D3(BJ)": -1.9, "r²SCAN-D4": -21.5}, {"member": "Ni(dmap)2 + H → Ni(CH3N(CH3)CHCH(CH3)O)(dmap) + H2 (dmap is 1-dimethylamino-2-propoxide, C5H12NO)", "note": "Its own record has doubts.", "ωB97M-V": -42.0, "PW6B95-D3(BJ)": -58.8, "PBE0-D3(BJ)": -56.6, "r²SCAN-D4": -86.7}, {"member": "Ni(iPr-dad)2 + H → Ni(CH3CH(CH2)NCHCHNCH(CH3)CH3)(iPr-dad) + H2 (iPr-dad is 1,4-diisopropyl-1,4-diazabutadiene, C8H16N2)", "note": "Its own record has doubts.", "ωB97M-V": -13.0, "PW6B95-D3(BJ)": -9.0, "PBE0-D3(BJ)": 11.3, "r²SCAN-D4": -21.1}, {"member": "Ni(tmeda)Cl2 + H → Ni(CH3N(CH2)CH2CH2N(CH3)CH3)Cl2 + H2 (tmeda is tetramethylethylenediamine, C6H16N2) (Ni(tmeda)Cl2 as a triplet)", "note": "Its own record has doubts.", "ωB97M-V": -75.9, "PW6B95-D3(BJ)": -96.0, "PBE0-D3(BJ)": -83.8, "r²SCAN-D4": -121.0}, {"member": "Ni(tmeda)Cl2 + H → Ni(CH3N(CH3)CH2CHN(CH3)CH3)Cl2 + H2 (tmeda is tetramethylethylenediamine, C6H16N2) (Ni(tmeda)Cl2 as a triplet)", "note": "Its own record has doubts.", "ωB97M-V": -56.0, "PW6B95-D3(BJ)": -81.8, "PBE0-D3(BJ)": -66.5, "r²SCAN-D4": -101.1}, {"member": "Pt(CH3)2(CO)2 + H → Pt(CH2)(CH3)(CO)2 + H2", "ωB97M-V": -22.4, "PW6B95-D3(BJ)": -26.4, "PBE0-D3(BJ)": -20.8, "r²SCAN-D4": -41.6}, {"member": "Pt(CH3)2(cod) + H → Pt(CH2)(CH3)(cod) + H2 (cod is 1,5-cyclooctadiene, C8H12)", "ωB97M-V": -26.2, "PW6B95-D3(BJ)": -30.3, "PBE0-D3(BJ)": -24.8, "r²SCAN-D4": -45.0}, {"member": "Pt(CH3)2(cod) + H → Pt(cyclo[CH2CH2CHCHCH2CHCHCH])(CH3)2 + H2 (cod is 1,5-cyclooctadiene, C8H12)", "ωB97M-V": -57.4, "PW6B95-D3(BJ)": -67.7, "PBE0-D3(BJ)": -56.9, "r²SCAN-D4": -78.1}, {"member": "Pt(CH3)3Cp + H → Pt(CH2)(CH3)2Cp + H2 (Cp is cyclopentadienyl, C5H5)", "ωB97M-V": -13.4, "PW6B95-D3(BJ)": -17.1, "PBE0-D3(BJ)": -12.5, "r²SCAN-D4": -33.4}, {"member": "Pt(MeCp)(CH3)3 + H → Pt(MeCp)(CH2)(CH3)2 + H2 (MeCp is methylcyclopentadienyl, C6H7)", "ωB97M-V": -13.8, "PW6B95-D3(BJ)": -17.7, "PBE0-D3(BJ)": -13.1, "r²SCAN-D4": -34.0}, {"member": "Pt(MeCp)(CH3)3 + H → Pt(cyclo[C(CH2)CHCHCHCH])(CH3)3 + H2 (MeCp is methylcyclopentadienyl, C6H7)", "ωB97M-V": -44.1, "PW6B95-D3(BJ)": -53.9, "PBE0-D3(BJ)": -45.3, "r²SCAN-D4": -68.0}, {"member": "Pt(acac)2 + H → Pt(CH3C(O)CHC(CH2)O)(acac) + H2 (acac is acetylacetonate, C5H7O2)", "ωB97M-V": -35.8, "PW6B95-D3(BJ)": -44.4, "PBE0-D3(BJ)": -37.0, "r²SCAN-D4": -60.1}, {"member": "Rh(C2H4)2(acac) + H → Rh(CH3C(O)CHC(CH2)O)(C2H4)2 + H2 (acac is acetylacetonate, C5H7O2)", "ωB97M-V": -35.3, "PW6B95-D3(BJ)": -43.4, "PBE0-D3(BJ)": -35.7, "r²SCAN-D4": -57.3}, {"member": "Rh(EtCp)(CO)2 + H → Rh(cyclo[C(CH2CH2)CHCHCHCH])(CO)2 + H2 (EtCp is ethylcyclopentadienyl, C7H9)", "ωB97M-V": -8.0, "PW6B95-D3(BJ)": -10.3, "PBE0-D3(BJ)": -6.2, "r²SCAN-D4": -26.3}, {"member": "Rh(EtCp)(CO)2 + H → Rh(cyclo[C(CHCH3)CHCHCHCH])(CO)2 + H2 (EtCp is ethylcyclopentadienyl, C7H9)", "ωB97M-V": -61.7, "PW6B95-D3(BJ)": -74.2, "PBE0-D3(BJ)": -65.0, "r²SCAN-D4": -87.0}, {"member": "Rh(EtCp)(chd) + H → Rh(cyclo[C(CH2CH2)CHCHCHCH])(chd) + H2 (EtCp is ethylcyclopentadienyl, C7H9) (chd is 1,3-cyclohexadiene, C6H8)", "note": "Its own record has doubts.", "ωB97M-V": -9.3, "PW6B95-D3(BJ)": -12.1, "PBE0-D3(BJ)": -7.8, "r²SCAN-D4": -28.9}, {"member": "Rh(EtCp)(chd) + H → Rh(cyclo[C(CHCH3)CHCHCHCH])(chd) + H2 (EtCp is ethylcyclopentadienyl, C7H9) (chd is 1,3-cyclohexadiene, C6H8)", "ωB97M-V": -57.4, "PW6B95-D3(BJ)": -69.1, "PBE0-D3(BJ)": -60.6, "r²SCAN-D4": -83.0}, {"member": "Rh(EtCp)(chd) + H → Rh(cyclo[CH2CHCHCHCHCH])(EtCp) + H2 (EtCp is ethylcyclopentadienyl, C7H9) (chd is 1,3-cyclohexadiene, C6H8)", "ωB97M-V": -94.1, "PW6B95-D3(BJ)": -99.2, "PBE0-D3(BJ)": -81.0, "r²SCAN-D4": -96.6}, {"member": "Rh(EtCp)(cod) + H → Rh(cyclo[C(CH2CH2)CHCHCHCH])(cod) + H2 (EtCp is ethylcyclopentadienyl, C7H9) (cod is 1,5-cyclooctadiene, C8H12)", "ωB97M-V": -7.7, "PW6B95-D3(BJ)": -9.9, "PBE0-D3(BJ)": -6.3, "r²SCAN-D4": -26.2}, {"member": "Rh(EtCp)(cod) + H → Rh(cyclo[C(CHCH3)CHCHCHCH])(cod) + H2 (EtCp is ethylcyclopentadienyl, C7H9) (cod is 1,5-cyclooctadiene, C8H12)", "ωB97M-V": -58.7, "PW6B95-D3(BJ)": -70.2, "PBE0-D3(BJ)": -62.1, "r²SCAN-D4": -84.8}, {"member": "Rh(EtCp)(cod) + H → Rh(cyclo[CH2CH2CHCHCH2CHCHCH])(EtCp) + H2 (EtCp is ethylcyclopentadienyl, C7H9) (cod is 1,5-cyclooctadiene, C8H12)", "ωB97M-V": -61.9, "PW6B95-D3(BJ)": -73.1, "PBE0-D3(BJ)": -58.7, "r²SCAN-D4": -77.5}, {"member": "Rh(Me-amd)(CO)2 + H → Rh(CH3NC(CH2)NCH3)(CO)2 + H2 (Me-amd is N,N'-dimethylacetamidinate, C4H9N2)", "ωB97M-V": -26.7, "PW6B95-D3(BJ)": -34.6, "PBE0-D3(BJ)": -27.6, "r²SCAN-D4": -51.0}, {"member": "Rh(Me-amd)(CO)2 + H → Rh(CH3NC(CH3)NCH2)(CO)2 + H2 (Me-amd is N,N'-dimethylacetamidinate, C4H9N2)", "ωB97M-V": -74.2, "PW6B95-D3(BJ)": -81.7, "PBE0-D3(BJ)": -71.6, "r²SCAN-D4": -89.8}, {"member": "Rh(MeCp)(chd) + H → Rh(cyclo[C(CH2)CHCHCHCH])(chd) + H2 (MeCp is methylcyclopentadienyl, C6H7) (chd is 1,3-cyclohexadiene, C6H8)", "ωB97M-V": -47.1, "PW6B95-D3(BJ)": -57.9, "PBE0-D3(BJ)": -47.7, "r²SCAN-D4": -68.9}, {"member": "Rh(MeCp)(chd) + H → Rh(cyclo[CH2CHCHCHCHCH])(MeCp) + H2 (MeCp is methylcyclopentadienyl, C6H7) (chd is 1,3-cyclohexadiene, C6H8)", "ωB97M-V": -92.9, "PW6B95-D3(BJ)": -97.6, "PBE0-D3(BJ)": -79.7, "r²SCAN-D4": -94.3}, {"member": "Rh(acac)(cod) + H → Rh(CH3C(O)CHC(CH2)O)(cod) + H2 (acac is acetylacetonate, C5H7O2) (cod is 1,5-cyclooctadiene, C8H12)", "ωB97M-V": -35.5, "PW6B95-D3(BJ)": -43.7, "PBE0-D3(BJ)": -36.0, "r²SCAN-D4": -57.9}, {"member": "Rh(acac)(cod) + H → Rh(cyclo[CH2CH2CHCHCH2CHCHCH])(acac) + H2 (acac is acetylacetonate, C5H7O2) (cod is 1,5-cyclooctadiene, C8H12)", "ωB97M-V": -61.9, "PW6B95-D3(BJ)": -70.6, "PBE0-D3(BJ)": -57.4, "r²SCAN-D4": -75.9}, {"member": "Rh(acac)3 + H → Rh(CH3C(O)CHC(CH2)O)(acac)2 + H2 (acac is acetylacetonate, C5H7O2)", "ωB97M-V": -34.0, "PW6B95-D3(BJ)": -41.9, "PBE0-D3(BJ)": -34.5, "r²SCAN-D4": -57.6}, {"member": "Rh(cod)Cp + H → Rh(cyclo[CH2CH2CHCHCH2CHCHCH])Cp + H2 (cod is 1,5-cyclooctadiene, C8H12) (Cp is cyclopentadienyl, C5H5)", "ωB97M-V": -60.0, "PW6B95-D3(BJ)": -71.1, "PBE0-D3(BJ)": -57.6, "r²SCAN-D4": -76.9}, {"member": "Ru(C2H5)Cp(CO)2 + H → Ru(C2H4)Cp(CO)2 + H2 (Cp is cyclopentadienyl, C5H5)", "ωB97M-V": -48.3, "PW6B95-D3(BJ)": -59.2, "PBE0-D3(BJ)": -47.6, "r²SCAN-D4": -69.3}, {"member": "Ru(C2H5)Cp(CO)2 + H → Ru(CH3CH)Cp(CO)2 + H2 (Cp is cyclopentadienyl, C5H5)", "ωB97M-V": -27.1, "PW6B95-D3(BJ)": -31.7, "PBE0-D3(BJ)": -27.0, "r²SCAN-D4": -46.4}, {"member": "Ru(C6H6)(chd) + H → Ru(cyclo[CH2CHCHCHCHCH])(C6H6) + H2 (chd is 1,3-cyclohexadiene, C6H8) (C6H6 is benzene, C6H6)", "ωB97M-V": -78.2, "PW6B95-D3(BJ)": -84.4, "PBE0-D3(BJ)": -67.6, "r²SCAN-D4": -84.8}, {"member": "Ru(CH2CHCH2)2(cod) + H → Ru(cyclo[CH2CH2CHCHCH2CHCHCH])(CH2CHCH2)2 + H2 (cod is 1,5-cyclooctadiene, C8H12)", "ωB97M-V": -23.7, "PW6B95-D3(BJ)": -38.0, "PBE0-D3(BJ)": -27.9, "r²SCAN-D4": -48.4}, {"member": "Ru(CH2CHCHCH2)(PhEt) + H → Ru(cyclo[C(CH2CH2)CHCHCHCHCH])(CH2CHCHCH2) + H2 (PhEt is ethylbenzene, C8H10)", "ωB97M-V": -9.0, "PW6B95-D3(BJ)": -12.5, "PBE0-D3(BJ)": -7.2, "r²SCAN-D4": -26.7}, {"member": "Ru(CH2CHCHCH2)(PhEt) + H → Ru(cyclo[C(CHCH3)CHCHCHCHCH])(CH2CHCHCH2) + H2 (PhEt is ethylbenzene, C8H10)", "ωB97M-V": -53.7, "PW6B95-D3(BJ)": -67.2, "PBE0-D3(BJ)": -57.4, "r²SCAN-D4": -79.4}, {"member": "Ru(CH3)Cp(CO)2 + H → Ru(CH2)Cp(CO)2 + H2 (Cp is cyclopentadienyl, C5H5)", "ωB97M-V": -15.3, "PW6B95-D3(BJ)": -17.8, "PBE0-D3(BJ)": -12.6, "r²SCAN-D4": -31.8}, {"member": "Ru(EtCp)(dmpd) + H → Ru(CH3C(CH2)CHC(CH2)CH2)(EtCp) + H2 (dmpd is 2,4-dimethylpentadienyl, C7H11) (EtCp is ethylcyclopentadienyl, C7H9)", "ωB97M-V": -34.7, "PW6B95-D3(BJ)": -32.1, "PBE0-D3(BJ)": -28.4, "r²SCAN-D4": -48.8}, {"member": "Ru(EtCp)(dmpd) + H → Ru(cyclo[C(CH2CH2)CHCHCHCH])(dmpd) + H2 (dmpd is 2,4-dimethylpentadienyl, C7H11) (EtCp is ethylcyclopentadienyl, C7H9)", "ωB97M-V": -7.7, "PW6B95-D3(BJ)": -12.0, "PBE0-D3(BJ)": -6.4, "r²SCAN-D4": -26.5}, {"member": "Ru(EtCp)(dmpd) + H → Ru(cyclo[C(CHCH3)CHCHCHCH])(dmpd) + H2 (dmpd is 2,4-dimethylpentadienyl, C7H11) (EtCp is ethylcyclopentadienyl, C7H9)", "ωB97M-V": -52.1, "PW6B95-D3(BJ)": -63.3, "PBE0-D3(BJ)": -55.2, "r²SCAN-D4": -77.9}, {"member": "Ru(EtCp)2 + H → Ru(cyclo[C(CH2CH2)CHCHCHCH])(EtCp) + H2 (EtCp is ethylcyclopentadienyl, C7H9)", "ωB97M-V": -9.9, "PW6B95-D3(BJ)": -13.6, "PBE0-D3(BJ)": -8.0, "r²SCAN-D4": -27.7}, {"member": "Ru(EtCp)2 + H → Ru(cyclo[C(CHCH3)CHCHCHCH])(EtCp) + H2 (EtCp is ethylcyclopentadienyl, C7H9)", "ωB97M-V": -52.3, "PW6B95-D3(BJ)": -62.3, "PBE0-D3(BJ)": -54.7, "r²SCAN-D4": -77.3}, {"member": "Ru(Me-amd)2(CO)2 + H → Ru(CH3NC(CH2)NCH3)(Me-amd)(CO)2 + H2 (Me-amd is N,N'-dimethylacetamidinate, C4H9N2)", "ωB97M-V": -29.9, "PW6B95-D3(BJ)": -39.3, "PBE0-D3(BJ)": -31.8, "r²SCAN-D4": -57.0}, {"member": "Ru(Me-amd)2(CO)2 + H → Ru(CH3NC(CH3)NCH2)(Me-amd)(CO)2 + H2 (Me-amd is N,N'-dimethylacetamidinate, C4H9N2)", "ωB97M-V": -77.4, "PW6B95-D3(BJ)": -86.3, "PBE0-D3(BJ)": -76.3, "r²SCAN-D4": -95.5}, {"member": "Ru(MeCp)2 + H → Ru(cyclo[C(CH2)CHCHCHCH])(MeCp) + H2 (MeCp is methylcyclopentadienyl, C6H7)", "ωB97M-V": -41.0, "PW6B95-D3(BJ)": -49.2, "PBE0-D3(BJ)": -41.1, "r²SCAN-D4": -64.2}, {"member": "Ru(PhEt)(chd) + H → Ru(cyclo[C(CH2CH2)CHCHCHCHCH])(chd) + H2 (PhEt is ethylbenzene, C8H10) (chd is 1,3-cyclohexadiene, C6H8)", "ωB97M-V": -8.9, "PW6B95-D3(BJ)": -12.4, "PBE0-D3(BJ)": -7.1, "r²SCAN-D4": -26.3}, {"member": "Ru(PhEt)(chd) + H → Ru(cyclo[C(CHCH3)CHCHCHCHCH])(chd) + H2 (PhEt is ethylbenzene, C8H10) (chd is 1,3-cyclohexadiene, C6H8)", "ωB97M-V": -52.8, "PW6B95-D3(BJ)": -66.3, "PBE0-D3(BJ)": -56.4, "r²SCAN-D4": -78.6}, {"member": "Ru(PhEt)(chd) + H → Ru(cyclo[CH2CHCHCHCHCH])(PhEt) + H2 (PhEt is ethylbenzene, C8H10) (chd is 1,3-cyclohexadiene, C6H8)", "ωB97M-V": -76.4, "PW6B95-D3(BJ)": -83.4, "PBE0-D3(BJ)": -66.8, "r²SCAN-D4": -84.3}, {"member": "Ru(acac)2(CO)2 + H → Ru(CH3C(O)CHC(CH2)O)(acac)(CO)2 + H2 (acac is acetylacetonate, C5H7O2)", "ωB97M-V": -34.8, "PW6B95-D3(BJ)": -42.9, "PBE0-D3(BJ)": -34.8, "r²SCAN-D4": -56.6}, {"member": "Ru(acac)3 + H → Ru(CH3C(O)CHC(CH2)O)(acac)2 + H2 (acac is acetylacetonate, C5H7O2) (Ru(CH3C(O)CHC(CH2)O)(acac)2 as a triplet)", "ωB97M-V": -40.5, "PW6B95-D3(BJ)": -51.9, "PBE0-D3(BJ)": -43.5, "r²SCAN-D4": -71.7}, {"member": "Ru(chd)(CO)3 + H → Ru(cyclo[CH2CHCHCHCHCH])(CO)3 + H2 (chd is 1,3-cyclohexadiene, C6H8)", "ωB97M-V": -66.1, "PW6B95-D3(BJ)": -76.1, "PBE0-D3(BJ)": -62.4, "r²SCAN-D4": -83.6}, {"member": "Ru(cod)(CO)3 + H → Ru(cyclo[CH2CH2CHCHCH2CHCHCH])(CO)3 + H2 (cod is 1,5-cyclooctadiene, C8H12)", "ωB97M-V": -78.4, "PW6B95-D3(BJ)": -88.3, "PBE0-D3(BJ)": -72.2, "r²SCAN-D4": -92.1}, {"member": "Ru(cymene)(chd) + H → Ru(cyclo[C(C(CH3)2)CHCHC(CH3)CHCH])(chd) + H2 (cymene is p-cymene, C10H14) (chd is 1,3-cyclohexadiene, C6H8)", "ωB97M-V": -60.7, "PW6B95-D3(BJ)": -76.0, "PBE0-D3(BJ)": -66.7, "r²SCAN-D4": -87.5}, {"member": "Ru(cymene)(chd) + H → Ru(cyclo[C(CH(CH2)(CH3))CHCHC(CH3)CHCH])(chd) + H2 (cymene is p-cymene, C10H14) (chd is 1,3-cyclohexadiene, C6H8)", "ωB97M-V": -7.8, "PW6B95-D3(BJ)": -11.1, "PBE0-D3(BJ)": -7.0, "r²SCAN-D4": -26.9}, {"member": "Ru(cymene)(chd) + H → Ru(cyclo[C(CH(CH3)2)CHCHC(CH2)CHCH])(chd) + H2 (cymene is p-cymene, C10H14) (chd is 1,3-cyclohexadiene, C6H8)", "ωB97M-V": -46.3, "PW6B95-D3(BJ)": -58.2, "PBE0-D3(BJ)": -48.1, "r²SCAN-D4": -70.4}, {"member": "Ru(cymene)(chd) + H → Ru(cyclo[CH2CHCHCHCHCH])(cymene) + H2 (cymene is p-cymene, C10H14) (chd is 1,3-cyclohexadiene, C6H8)", "ωB97M-V": -76.0, "PW6B95-D3(BJ)": -82.7, "PBE0-D3(BJ)": -66.9, "r²SCAN-D4": -84.9}, {"member": "Ru(cymene)(tmm) + H → Ru(cyclo[C(C(CH3)2)CHCHC(CH3)CHCH])(tmm) + H2 (tmm is trimethylenemethane, C4H6) (cymene is p-cymene, C10H14)", "ωB97M-V": -62.0, "PW6B95-D3(BJ)": -77.2, "PBE0-D3(BJ)": -68.3, "r²SCAN-D4": -90.6}, {"member": "Ru(cymene)(tmm) + H → Ru(cyclo[C(CH(CH2)(CH3))CHCHC(CH3)CHCH])(tmm) + H2 (tmm is trimethylenemethane, C4H6) (cymene is p-cymene, C10H14)", "ωB97M-V": -7.8, "PW6B95-D3(BJ)": -11.0, "PBE0-D3(BJ)": -6.8, "r²SCAN-D4": -26.6}, {"member": "Ru(cymene)(tmm) + H → Ru(cyclo[C(CH(CH3)2)CHCHC(CH2)CHCH])(tmm) + H2 (tmm is trimethylenemethane, C4H6) (cymene is p-cymene, C10H14)", "ωB97M-V": -46.4, "PW6B95-D3(BJ)": -58.2, "PBE0-D3(BJ)": -48.9, "r²SCAN-D4": -72.1}, {"member": "Ru(dmbd)(CO)3 + H → Ru(CH3C(CH2)C(CH2)CH2)(CO)3 + H2 (dmbd is 2,3-dimethylbutadiene, C6H10)", "ωB97M-V": -40.6, "PW6B95-D3(BJ)": -48.6, "PBE0-D3(BJ)": -39.5, "r²SCAN-D4": -61.2}, {"member": "Ru(dmpd)2 + H → Ru(CH3C(CH2)CHC(CH2)CH2)(dmpd) + H2 (dmpd is 2,4-dimethylpentadienyl, C7H11)", "ωB97M-V": -39.5, "PW6B95-D3(BJ)": -47.9, "PBE0-D3(BJ)": -39.9, "r²SCAN-D4": -62.6}, {"member": "Sb(N(CH3)2)3 + H → Sb(CH3NCH2)(N(CH3)2)2 + H2", "ωB97M-V": -56.6, "PW6B95-D3(BJ)": -62.4, "PBE0-D3(BJ)": -52.9, "r²SCAN-D4": -70.3}, {"member": "Sc(Me-amd)3 + H → Sc(CH3NC(CH2)NCH3)(Me-amd)2 + H2 (Me-amd is N,N'-dimethylacetamidinate, C4H9N2)", "ωB97M-V": -25.8, "PW6B95-D3(BJ)": -32.1, "PBE0-D3(BJ)": -25.9, "r²SCAN-D4": -46.3}, {"member": "Sc(Me-amd)3 + H → Sc(CH3NC(CH3)NCH2)(Me-amd)2 + H2 (Me-amd is N,N'-dimethylacetamidinate, C4H9N2)", "ωB97M-V": -74.3, "PW6B95-D3(BJ)": -84.7, "PBE0-D3(BJ)": -74.7, "r²SCAN-D4": -92.6}, {"member": "Sc(Me-amd)Cp2 + H → Sc(CH3NC(CH2)NCH3)Cp2 + H2 (Me-amd is N,N'-dimethylacetamidinate, C4H9N2) (Cp is cyclopentadienyl, C5H5)", "ωB97M-V": -26.4, "PW6B95-D3(BJ)": -34.1, "PBE0-D3(BJ)": -27.3, "r²SCAN-D4": -50.3}, {"member": "Sc(Me-amd)Cp2 + H → Sc(CH3NC(CH3)NCH2)Cp2 + H2 (Me-amd is N,N'-dimethylacetamidinate, C4H9N2) (Cp is cyclopentadienyl, C5H5)", "ωB97M-V": -74.3, "PW6B95-D3(BJ)": -84.2, "PBE0-D3(BJ)": -74.5, "r²SCAN-D4": -92.8}, {"member": "Sc(MeCp)3 + H → Sc(cyclo[C(CH2)CHCHCHCH])(MeCp)2 + H2 (MeCp is methylcyclopentadienyl, C6H7)", "ωB97M-V": -81.5, "PW6B95-D3(BJ)": -84.9, "PBE0-D3(BJ)": -82.9, "r²SCAN-D4": -103.7}, {"member": "Sc(N(CH3)2)3 + H → Sc(CH3NCH2)(N(CH3)2)2 + H2", "note": "Its own record has doubts.", "ωB97M-V": -91.7, "PW6B95-D3(BJ)": -99.8, "PBE0-D3(BJ)": -86.8, "r²SCAN-D4": -105.5}, {"member": "Sc(acac)3 + H → Sc(CH3C(O)CHC(CH2)O)(acac)2 + H2 (acac is acetylacetonate, C5H7O2)", "ωB97M-V": -36.5, "PW6B95-D3(BJ)": -45.1, "PBE0-D3(BJ)": -36.3, "r²SCAN-D4": -57.0}, {"member": "Si(CH3)3(N(CH3)2) + H → Si(CH2)(CH3)2(N(CH3)2) + H2", "ωB97M-V": -7.5, "PW6B95-D3(BJ)": -11.0, "PBE0-D3(BJ)": -5.2, "r²SCAN-D4": -25.5}, {"member": "Si(CH3)3(N(CH3)2) + H → Si(CH3)3(N(CH2)(CH3)) + H2", "ωB97M-V": -54.0, "PW6B95-D3(BJ)": -59.4, "PBE0-D3(BJ)": -50.6, "r²SCAN-D4": -68.2}, {"member": "Si(CH3)4 + H → Si(CH2)(CH3)3 + H2", "ωB97M-V": -6.3, "PW6B95-D3(BJ)": -9.1, "PBE0-D3(BJ)": -3.6, "r²SCAN-D4": -23.0}, {"member": "Si(OCH3)4 + H → Si(OCH2)(OCH3)3 + H2", "ωB97M-V": -27.0, "PW6B95-D3(BJ)": -30.7, "PBE0-D3(BJ)": -24.9, "r²SCAN-D4": -43.0}, {"member": "SiCl(CH3)3 + H → SiCl(CH2)(CH3)2 + H2", "ωB97M-V": -4.8, "PW6B95-D3(BJ)": -7.4, "PBE0-D3(BJ)": -1.8, "r²SCAN-D4": -21.1}, {"member": "SiH(CH3)3 + H → SiH(CH2)(CH3)2 + H2", "ωB97M-V": -7.0, "PW6B95-D3(BJ)": -9.5, "PBE0-D3(BJ)": -4.1, "r²SCAN-D4": -23.7}, {"member": "SiH(N(CH3)2)3 + H → SiH(N(CH2)(CH3))(N(CH3)2)2 + H2", "ωB97M-V": -52.6, "PW6B95-D3(BJ)": -57.5, "PBE0-D3(BJ)": -49.1, "r²SCAN-D4": -66.8}, {"member": "SiH3N(CH3)2 + H → SiH3N(CH2)(CH3) + H2", "ωB97M-V": -49.9, "PW6B95-D3(BJ)": -54.6, "PBE0-D3(BJ)": -46.3, "r²SCAN-D4": -63.9}, {"member": "Sn(CH3)4 + H → Sn(CH2)(CH3)3 + H2", "ωB97M-V": -1.4, "PW6B95-D3(BJ)": -3.7, "PBE0-D3(BJ)": 1.2, "r²SCAN-D4": -18.7}, {"member": "Sn(N(CH3)2)4 + H → Sn(CH3NCH2)(N(CH3)2)3 + H2", "ωB97M-V": -57.0, "PW6B95-D3(BJ)": -62.4, "PBE0-D3(BJ)": -53.4, "r²SCAN-D4": -70.8}, {"member": "Ta((CH3)3CN)(N(CH3)2)3 + H → Ta((CH3)3CN)(CH3NCH2)(N(CH3)2)2 + H2", "ωB97M-V": -58.1, "PW6B95-D3(BJ)": -63.7, "PBE0-D3(BJ)": -54.7, "r²SCAN-D4": -72.6}, {"member": "Ta((CH3)3CN)(N(CH3)2)3 + H → Ta(CH3C(CH2)(CH3)N)(N(CH3)2)3 + H2", "ωB97M-V": -0.7, "PW6B95-D3(BJ)": -4.7, "PBE0-D3(BJ)": -0.7, "r²SCAN-D4": -21.0}, {"member": "Ta(CH3)3Cl2 + H → Ta(CH2)(CH3)2Cl2 + H2", "ωB97M-V": -24.3, "PW6B95-D3(BJ)": -29.7, "PBE0-D3(BJ)": -22.7, "r²SCAN-D4": -41.5}, {"member": "Ta(CH3O)5 + H → Ta(CH3O)4(HCHO) + H2", "ωB97M-V": -40.4, "PW6B95-D3(BJ)": -46.5, "PBE0-D3(BJ)": -39.8, "r²SCAN-D4": -59.0}, {"member": "Ta(N(CH3)2)5 + H → Ta(CH3NCH2)(N(CH3)2)4 + H2", "ωB97M-V": -66.3, "PW6B95-D3(BJ)": -74.9, "PBE0-D3(BJ)": -65.6, "r²SCAN-D4": -84.2}, {"member": "Ti(CH3)2Cp2 + H → Ti(CH2)(CH3)Cp2 + H2 (Cp is cyclopentadienyl, C5H5)", "ωB97M-V": -26.5, "PW6B95-D3(BJ)": -31.5, "PBE0-D3(BJ)": -25.1, "r²SCAN-D4": -43.7}, {"member": "Ti(CH3)Cl3 + H → Ti(CH2)Cl3 + H2", "ωB97M-V": -15.7, "PW6B95-D3(BJ)": -19.1, "PBE0-D3(BJ)": -12.2, "r²SCAN-D4": -30.8}, {"member": "Ti(CH3CH(CH3)O)4 + H → Ti(CH3CH(CH2)O)(CH3CH(CH3)O)3 + H2", "ωB97M-V": -1.6, "PW6B95-D3(BJ)": -2.8, "PBE0-D3(BJ)": 0.3, "r²SCAN-D4": -20.6}, {"member": "Ti(CH3CH(CH3)O)4 + H → Ti(CH3CH(CH3)O)3(CH3C(CH3)O) + H2", "ωB97M-V": -55.5, "PW6B95-D3(BJ)": -64.6, "PBE0-D3(BJ)": -57.0, "r²SCAN-D4": -78.2}, {"member": "Ti(N(CH3)2)2Cl2 + H → Ti(CH3NCH2)(N(CH3)2)Cl2 + H2", "ωB97M-V": -125.1, "PW6B95-D3(BJ)": -114.3, "PBE0-D3(BJ)": -90.9, "r²SCAN-D4": -75.6}, {"member": "Ti(N(CH3)2)3Cp + H → Ti(CH3NCH2)(N(CH3)2)2Cp + H2 (Cp is cyclopentadienyl, C5H5)", "ωB97M-V": -112.3, "PW6B95-D3(BJ)": -102.7, "PBE0-D3(BJ)": -81.2, "r²SCAN-D4": -75.2}, {"member": "Ti(N(CH3)2)4 + H → Ti(CH3NCH2)(N(CH3)2)3 + H2", "ωB97M-V": -68.9, "PW6B95-D3(BJ)": -73.9, "PBE0-D3(BJ)": -55.7, "r²SCAN-D4": -69.7}, {"member": "V(N(CH3)2)4 + H → V(CH3NCH2)(N(CH3)2)3 + H2 (V(CH3NCH2)(N(CH3)2)3 as a triplet)", "note": "Its own record has doubts.", "ωB97M-V": -109.1, "PW6B95-D3(BJ)": -99.2, "PBE0-D3(BJ)": -76.6, "r²SCAN-D4": -67.0}, {"member": "W((CH3)3CN)2(N(CH3)2)2 + H → W((CH3)3CN)2(CH3NCH2)(N(CH3)2) + H2", "ωB97M-V": -56.9, "PW6B95-D3(BJ)": -63.7, "PBE0-D3(BJ)": -54.5, "r²SCAN-D4": -73.6}, {"member": "W((CH3)3CN)2(N(CH3)2)2 + H → W(CH3C(CH2)(CH3)N)((CH3)3CN)(N(CH3)2)2 + H2", "ωB97M-V": -0.7, "PW6B95-D3(BJ)": -4.9, "PBE0-D3(BJ)": -0.3, "r²SCAN-D4": -20.9}, {"member": "W(CH3)6 + H → W(CH2)(CH3)5 + H2", "note": "Its own record has doubts.", "ωB97M-V": -25.8, "PW6B95-D3(BJ)": -30.5, "PBE0-D3(BJ)": -24.1, "r²SCAN-D4": -42.7}, {"member": "Zn(C2H5)2 + H → Zn(C2H4)(C2H5) + H2", "ωB97M-V": -42.3, "PW6B95-D3(BJ)": -49.3, "PBE0-D3(BJ)": -40.3, "r²SCAN-D4": -61.0}, {"member": "Zn(C2H5)2 + H → Zn(CH3CH)(C2H5) + H2", "ωB97M-V": -34.9, "PW6B95-D3(BJ)": -37.5, "PBE0-D3(BJ)": -31.8, "r²SCAN-D4": -52.4}, {"member": "Zn(CH3)2 + H → Zn(CH2)(CH3) + H2", "ωB97M-V": -11.9, "PW6B95-D3(BJ)": -12.3, "PBE0-D3(BJ)": -7.6, "r²SCAN-D4": -27.7}, {"member": "Zr(N(CH3)2)4 + H → Zr(CH3NCH2)(N(CH3)2)3 + H2", "ωB97M-V": -66.2, "PW6B95-D3(BJ)": -74.3, "PBE0-D3(BJ)": -60.6, "r²SCAN-D4": -77.2}], "agreement": {"margin": 4.0, "all methods": {"on_each_member's_sign": {"agree": 167, "disagree": 1, "too_close_to_tell": 13}, "on_each_pair's_order": {"agree": 13461, "disagree": 653, "too_close_to_tell": 2176}}, "PW6B95-D3(BJ) against ωB97M-V": {"on_each_member's_sign": {"agree": 171, "disagree": 0, "too_close_to_tell": 10}, "on_each_pair's_order": {"agree": 14406, "disagree": 79, "too_close_to_tell": 1805}, "mean_difference": -7.08, "mean_absolute_difference_as_percent_of_the_mean_size": 17.6, "mean_absolute_difference_in_changes_between_members_as_percent_of_their_mean_size": 17.5}, "PBE0-D3(BJ) against ωB97M-V": {"on_each_member's_sign": {"agree": 167, "disagree": 1, "too_close_to_tell": 13}, "on_each_pair's_order": {"agree": 14264, "disagree": 134, "too_close_to_tell": 1892}, "mean_difference": 1.55, "mean_absolute_difference_as_percent_of_the_mean_size": 8.9, "mean_absolute_difference_in_changes_between_members_as_percent_of_their_mean_size": 18.3}, "r²SCAN-D4 against ωB97M-V": {"on_each_member's_sign": {"agree": 171, "disagree": 0, "too_close_to_tell": 10}, "on_each_pair's_order": {"agree": 13560, "disagree": 597, "too_close_to_tell": 2133}, "mean_difference": -19.6, "mean_absolute_difference_as_percent_of_the_mean_size": 49.5, "mean_absolute_difference_in_changes_between_members_as_percent_of_their_mean_size": 36.9}}}, {"quantity": "the enthalpy of the fastest path's highest saddle over the free reactants at 298 K, in kJ/mol", "methods_and_checks": ["Single points in def2-TZVPD in PySCF, on ωB97X-D3(BJ) structures (or in a few cases ωB97X-V's) that the learned potential OrbMol-v2 proposed, with harmonic thermal terms. Each is one reaction of free molecules in the gas, which was listed by rule, and the pair may react faster in another way. Against measurements on small molecules, ωB97M-V missed three of our five marks. Its reaction enthalpies are off by 7 kJ/mol on average (8%) in 27 cases with no transition metal, which passed, and by 20 (24%) in 14 with one, which missed. Its 16 rates of abstraction are off threefold on average, which passed. Its 12 other rates are off twentyfold, and their changes between like cases by 106%, which missed. The worst are its only two of transition metals: Ti(NMe2)4 with NH3 is ten million times too slow, for no known reason, and Fe(CO)4 with H2, which changes spin, 20,000 times too fast. Its 20 activation energies are off by 7 kJ/mol (42%), which missed. In that order CCSD(T), which lacks that Ti case, is off by 6%, 16%, elevenfold, eightfold and 21%. Four more cases have no calculated rate. Nearly all the rates are of silanes and germanes, and none is of Mo, W, Ru, Rh or Ir, nor of an exchange between centres, a silylation, an addition to an oxo or a transfer of O."], "members": [{"member": "Al(C2H5)3 + H → Al(C2H4)(C2H5)2 + H2", "ωB97M-V": 6.7, "PW6B95-D3(BJ)": -14.1, "PBE0-D3(BJ)": -14.0, "r²SCAN-D4": -35.3}, {"member": "Al(C2H5)3 + H → Al(CH3CH)(C2H5)2 + H2", "ωB97M-V": 16.8, "PW6B95-D3(BJ)": 7.5, "PBE0-D3(BJ)": 3.1, "r²SCAN-D4": -13.3}, {"member": "Al(CH3)2Cl + H → Al(CH2)(CH3)Cl + H2", "ωB97M-V": 32.1, "PW6B95-D3(BJ)": 22.9, "PBE0-D3(BJ)": 19.2, "r²SCAN-D4": 2.8}, {"member": "Al(CH3)3 + H → Al(CH2)(CH3)2 + H2", "ωB97M-V": 28.5, "PW6B95-D3(BJ)": 19.5, "PBE0-D3(BJ)": 15.7, "r²SCAN-D4": -0.6}, {"member": "Al(CH3CH(CH3)O)(CH3)2 + H → Al(CH3C(CH3)O)(CH3)2 + H2", "ωB97M-V": 17.9, "PW6B95-D3(BJ)": 4.2, "PBE0-D3(BJ)": 1.6, "r²SCAN-D4": -14.1}, {"member": "Al(CH3CH(CH3)O)(CH3)2 + H → Al(CH3CH(CH2)O)(CH3)2 + H2", "ωB97M-V": 33.9, "PW6B95-D3(BJ)": 23.4, "PBE0-D3(BJ)": 19.6, "r²SCAN-D4": 2.6}, {"member": "Al(CH3CH(CH3)O)(CH3)2 + H → Al(CH3CH(CH3)O)(CH2)(CH3) + H2", "ωB97M-V": 30.8, "PW6B95-D3(BJ)": 21.6, "PBE0-D3(BJ)": 18.1, "r²SCAN-D4": 2.0}, {"member": "Al(N(CH3)2)3 + H → Al(CH3NCH2)(N(CH3)2)2 + H2", "ωB97M-V": 10.8, "PW6B95-D3(BJ)": -0.2, "PBE0-D3(BJ)": -3.7, "r²SCAN-D4": -20.2}, {"member": "AlH(CH3)2 + H → AlH(CH2)(CH3) + H2", "ωB97M-V": 29.2, "PW6B95-D3(BJ)": 20.1, "PBE0-D3(BJ)": 16.3, "r²SCAN-D4": 0.1}, {"member": "B(CH3)3 + H → B(CH2)(CH3)2 + H2", "ωB97M-V": 24.1, "PW6B95-D3(BJ)": 14.9, "PBE0-D3(BJ)": 11.3, "r²SCAN-D4": -4.3}, {"member": "Co(EtCp)2 + H → Co(cyclo[C(CH2CH2)CHCHCHCH])(EtCp) + H2 (EtCp is ethylcyclopentadienyl, C7H9) (Co(cyclo[C(CH2CH2)CHCHCHCH])(EtCp) as a triplet)", "note": "Its own record has doubts.", "ωB97M-V": 39.4, "PW6B95-D3(BJ)": 31.2, "PBE0-D3(BJ)": 27.1, "r²SCAN-D4": 10.1}, {"member": "Co(EtCp)2 + H → Co(cyclo[C(CHCH3)CHCHCHCH])(EtCp) + H2 (EtCp is ethylcyclopentadienyl, C7H9) (Co(cyclo[C(CHCH3)CHCHCHCH])(EtCp) as a triplet)", "ωB97M-V": 14.9, "PW6B95-D3(BJ)": 3.9, "PBE0-D3(BJ)": -1.0, "r²SCAN-D4": -19.9}, {"member": "Co(Me-amd)2 + H → Co(CH3NC(CH2)NCH3)(Me-amd) + H2 (Me-amd is N,N'-dimethylacetamidinate, C4H9N2) (Co(Me-amd)2 as a quartet) (Co(CH3NC(CH2)NCH3)(Me-amd) as a quintet)", "note": "Its own record has doubts.", "ωB97M-V": 33.8, "PW6B95-D3(BJ)": 24.2, "PBE0-D3(BJ)": 20.2, "r²SCAN-D4": 2.8}, {"member": "Co(Me-amd)2 + H → Co(CH3NC(CH3)NCH2)(Me-amd) + H2 (Me-amd is N,N'-dimethylacetamidinate, C4H9N2) (Co(Me-amd)2 as a quartet) (Co(CH3NC(CH3)NCH2)(Me-amd) as a triplet)", "note": "Its own record has doubts.", "ωB97M-V": -11.8, "PW6B95-D3(BJ)": -26.9, "PBE0-D3(BJ)": -31.8, "r²SCAN-D4": -79.1}, {"member": "Co(acac)2 + H → Co(CH3C(O)CHC(CH2)O)(acac) + H2 (acac is acetylacetonate, C5H7O2) (Co(acac)2 as a quartet) (Co(CH3C(O)CHC(CH2)O)(acac) as a quintet)", "ωB97M-V": 29.2, "PW6B95-D3(BJ)": 18.3, "PBE0-D3(BJ)": 14.1, "r²SCAN-D4": -4.3}, {"member": "Co(acac)3 + H → Co(CH3C(O)CHC(CH2)O)(acac)2 + H2 (acac is acetylacetonate, C5H7O2)", "ωB97M-V": 29.4, "PW6B95-D3(BJ)": 18.8, "PBE0-D3(BJ)": 14.9, "r²SCAN-D4": -3.2}, {"member": "Co(iPr-amd)2 + H → Co(CH3CH(CH3)NC(CH2)NCH(CH3)CH3)(iPr-amd) + H2 (iPr-amd is N,N'-diisopropylacetamidinate, C8H17N2) (Co(iPr-amd)2 as a quartet) (Co(CH3CH(CH3)NC(CH2)NCH(CH3)CH3)(iPr-amd) as a quintet)", "ωB97M-V": 33.1, "PW6B95-D3(BJ)": 22.6, "PBE0-D3(BJ)": 19.6, "r²SCAN-D4": 1.8}, {"member": "Co(tmeda)Cl2 + H → Co(CH3N(CH2)CH2CH2N(CH3)CH3)Cl2 + H2 (tmeda is tetramethylethylenediamine, C6H16N2) (Co(tmeda)Cl2 as a quartet) (Co(CH3N(CH2)CH2CH2N(CH3)CH3)Cl2 as a triplet)", "note": "Its own record has doubts.", "ωB97M-V": 68.3, "PW6B95-D3(BJ)": 48.4, "PBE0-D3(BJ)": 44.0, "r²SCAN-D4": -10.3}, {"member": "Co(tmeda)Cl2 + H → Co(CH3N(CH3)CH2CHN(CH3)CH3)Cl2 + H2 (tmeda is tetramethylethylenediamine, C6H16N2) (Co(tmeda)Cl2 as a quartet) (Co(CH3N(CH3)CH2CHN(CH3)CH3)Cl2 as a triplet)", "note": "Its own record has doubts.", "ωB97M-V": 43.5, "PW6B95-D3(BJ)": 20.0, "PBE0-D3(BJ)": 17.0, "r²SCAN-D4": -15.3}, {"member": "Cu(Me-amd) + H → Cu(CH3NC(CH2)NCH3) + H2 (Me-amd is N,N'-dimethylacetamidinate, C4H9N2)", "ωB97M-V": 31.2, "PW6B95-D3(BJ)": 21.4, "PBE0-D3(BJ)": 17.2, "r²SCAN-D4": -1.4}, {"member": "Cu(Me-amd) + H → Cu(CH3NC(CH3)NCH2) + H2 (Me-amd is N,N'-dimethylacetamidinate, C4H9N2)", "note": "Its own record has doubts.", "ωB97M-V": -69.5, "PW6B95-D3(BJ)": -82.0, "PBE0-D3(BJ)": -91.5, "r²SCAN-D4": -133.5}, {"member": "Cu(P(CH3)3)(acac) + H → Cu(CH3C(O)CHC(CH2)O)(P(CH3)3) + H2 (acac is acetylacetonate, C5H7O2)", "ωB97M-V": 28.4, "PW6B95-D3(BJ)": 17.6, "PBE0-D3(BJ)": 13.6, "r²SCAN-D4": -4.5}, {"member": "Cu(P(CH3)3)(acac) + H → Cu(P(CH2)(CH3)2)(acac) + H2 (acac is acetylacetonate, C5H7O2)", "ωB97M-V": 35.1, "PW6B95-D3(BJ)": 23.4, "PBE0-D3(BJ)": 19.6, "r²SCAN-D4": -1.0}, {"member": "Cu(P(CH3)3)Cp + H → Cu(P(CH2)(CH3)2)Cp + H2 (Cp is cyclopentadienyl, C5H5)", "ωB97M-V": 35.9, "PW6B95-D3(BJ)": 24.2, "PBE0-D3(BJ)": 20.5, "r²SCAN-D4": 0.8}, {"member": "Cu(acac)2 + H → Cu(CH3C(O)CHC(CH2)O)(acac) + H2 (acac is acetylacetonate, C5H7O2) (Cu(CH3C(O)CHC(CH2)O)(acac) as a triplet)", "ωB97M-V": 29.6, "PW6B95-D3(BJ)": 19.0, "PBE0-D3(BJ)": 15.0, "r²SCAN-D4": -2.9}, {"member": "Cu(dmap)2 + H → Cu(CH3N(CH2)CH2CH(CH3)O)(dmap) + H2 (dmap is 1-dimethylamino-2-propoxide, C5H12NO)", "note": "Its own record has doubts.", "ωB97M-V": 32.7, "PW6B95-D3(BJ)": 11.1, "PBE0-D3(BJ)": 10.8, "r²SCAN-D4": -30.2}, {"member": "Cu(dmap)2 + H → Cu(CH3N(CH3)CH2C(CH3)O)(dmap) + H2 (dmap is 1-dimethylamino-2-propoxide, C5H12NO)", "note": "Its own record has doubts.", "ωB97M-V": 2.5, "PW6B95-D3(BJ)": -6.8, "PBE0-D3(BJ)": -9.7, "r²SCAN-D4": -25.8}, {"member": "Cu(dmap)2 + H → Cu(CH3N(CH3)CHCH(CH3)O)(dmap) + H2 (dmap is 1-dimethylamino-2-propoxide, C5H12NO)", "ωB97M-V": 27.9, "PW6B95-D3(BJ)": 5.2, "PBE0-D3(BJ)": 8.4, "r²SCAN-D4": -26.0}, {"member": "Cu(hfac)(cod) + H → Cu(cyclo[CH2CH2CHCHCH2CHCHCH])(hfac) + H2 (cod is 1,5-cyclooctadiene, C8H12) (hfac is hexafluoroacetylacetonate, C5HO2F6)", "ωB97M-V": 18.7, "PW6B95-D3(BJ)": 7.1, "PBE0-D3(BJ)": 2.4, "r²SCAN-D4": -16.7}, {"member": "Cu(hfac)(vtms) + H → Cu(Si(CH2)(CH3)2(CHCH2))(hfac) + H2 (vtms is vinyltrimethylsilane, SiC5H12) (hfac is hexafluoroacetylacetonate, C5HO2F6)", "ωB97M-V": 37.4, "PW6B95-D3(BJ)": 28.5, "PBE0-D3(BJ)": 24.5, "r²SCAN-D4": 7.6}, {"member": "Cu(iPr-amd) + H → Cu(CH3CH(CH2)NC(CH3)NCH(CH3)CH3) + H2 (iPr-amd is N,N'-diisopropylacetamidinate, C8H17N2)", "note": "Its own record has doubts.", "ωB97M-V": 14.4, "PW6B95-D3(BJ)": 4.0, "PBE0-D3(BJ)": -5.9, "r²SCAN-D4": -56.1}, {"member": "Cu(iPr-amd) + H → Cu(CH3CH(CH3)NC(CH2)NCH(CH3)CH3) + H2 (iPr-amd is N,N'-diisopropylacetamidinate, C8H17N2)", "ωB97M-V": 30.8, "PW6B95-D3(BJ)": 20.9, "PBE0-D3(BJ)": 16.9, "r²SCAN-D4": -1.6}, {"member": "Cu(iPr-amd) + H → Cu(CH3CH(CH3)NC(CH3)NC(CH3)CH3) + H2 (iPr-amd is N,N'-diisopropylacetamidinate, C8H17N2)", "note": "Its own record has doubts.", "ωB97M-V": -73.1, "PW6B95-D3(BJ)": -88.4, "PBE0-D3(BJ)": -97.4, "r²SCAN-D4": -138.8}, {"member": "Ga(C2H5)3 + H → Ga(C2H4)(C2H5)2 + H2", "ωB97M-V": 18.6, "PW6B95-D3(BJ)": 4.5, "PBE0-D3(BJ)": 2.5, "r²SCAN-D4": -16.7}, {"member": "Ga(C2H5)3 + H → Ga(CH3CH)(C2H5)2 + H2", "ωB97M-V": 19.5, "PW6B95-D3(BJ)": 10.2, "PBE0-D3(BJ)": 5.8, "r²SCAN-D4": -10.7}, {"member": "Ga(CH3)3 + H → Ga(CH2)(CH3)2 + H2", "ωB97M-V": 31.5, "PW6B95-D3(BJ)": 22.6, "PBE0-D3(BJ)": 18.8, "r²SCAN-D4": 2.3}, {"member": "Hf(CH3O)4 + H → Hf(CH3O)3(HCHO) + H2", "ωB97M-V": 20.3, "PW6B95-D3(BJ)": 10.7, "PBE0-D3(BJ)": 6.2, "r²SCAN-D4": -10.1}, {"member": "Hf(N(CH3)2)3Cp + H → Hf(CH3NCH2)(N(CH3)2)2Cp + H2 (Cp is cyclopentadienyl, C5H5)", "ωB97M-V": 6.9, "PW6B95-D3(BJ)": -5.5, "PBE0-D3(BJ)": -8.0, "r²SCAN-D4": -24.5}, {"member": "Hf(N(CH3)2)4 + H → Hf(CH3NCH2)(N(CH3)2)3 + H2", "ωB97M-V": 10.3, "PW6B95-D3(BJ)": -1.2, "PBE0-D3(BJ)": -5.0, "r²SCAN-D4": -21.4}, {"member": "In(CH3)3 + H → In(CH2)(CH3)2 + H2", "ωB97M-V": 32.5, "PW6B95-D3(BJ)": 23.8, "PBE0-D3(BJ)": 20.1, "r²SCAN-D4": 3.8}, {"member": "Ir(EtCp)(CO)2 + H → Ir(cyclo[C(CH2CH2)CHCHCHCH])(CO)2 + H2 (EtCp is ethylcyclopentadienyl, C7H9)", "ωB97M-V": 37.3, "PW6B95-D3(BJ)": 29.2, "PBE0-D3(BJ)": 25.2, "r²SCAN-D4": 9.0}, {"member": "Ir(EtCp)(CO)2 + H → Ir(cyclo[C(CHCH3)CHCHCHCH])(CO)2 + H2 (EtCp is ethylcyclopentadienyl, C7H9)", "ωB97M-V": 23.9, "PW6B95-D3(BJ)": 13.8, "PBE0-D3(BJ)": 9.4, "r²SCAN-D4": -8.1}, {"member": "Ir(EtCp)(chd) + H → Ir(cyclo[C(CH2CH2)CHCHCHCH])(chd) + H2 (EtCp is ethylcyclopentadienyl, C7H9) (chd is 1,3-cyclohexadiene, C6H8)", "ωB97M-V": 39.2, "PW6B95-D3(BJ)": 31.0, "PBE0-D3(BJ)": 26.1, "r²SCAN-D4": 9.7}, {"member": "Ir(EtCp)(chd) + H → Ir(cyclo[C(CHCH3)CHCHCHCH])(chd) + H2 (EtCp is ethylcyclopentadienyl, C7H9) (chd is 1,3-cyclohexadiene, C6H8)", "ωB97M-V": 23.6, "PW6B95-D3(BJ)": 13.1, "PBE0-D3(BJ)": 7.9, "r²SCAN-D4": -10.3}, {"member": "Ir(EtCp)(chd) + H → Ir(cyclo[CH2CHCHCHCHCH])(EtCp) + H2 (EtCp is ethylcyclopentadienyl, C7H9) (chd is 1,3-cyclohexadiene, C6H8)", "ωB97M-V": 16.3, "PW6B95-D3(BJ)": 6.2, "PBE0-D3(BJ)": 1.8, "r²SCAN-D4": -14.7}, {"member": "Ir(EtCp)(cod) + H → Ir(cyclo[C(CH2CH2)CHCHCHCH])(cod) + H2 (EtCp is ethylcyclopentadienyl, C7H9) (cod is 1,5-cyclooctadiene, C8H12)", "ωB97M-V": 36.9, "PW6B95-D3(BJ)": 28.7, "PBE0-D3(BJ)": 24.6, "r²SCAN-D4": 8.4}, {"member": "Ir(EtCp)(cod) + H → Ir(cyclo[C(CHCH3)CHCHCHCH])(cod) + H2 (EtCp is ethylcyclopentadienyl, C7H9) (cod is 1,5-cyclooctadiene, C8H12)", "ωB97M-V": 17.9, "PW6B95-D3(BJ)": 6.6, "PBE0-D3(BJ)": 2.0, "r²SCAN-D4": -16.1}, {"member": "Ir(EtCp)(cod) + H → Ir(cyclo[CH2CH2CHCHCH2CHCHCH])(EtCp) + H2 (EtCp is ethylcyclopentadienyl, C7H9) (cod is 1,5-cyclooctadiene, C8H12)", "ωB97M-V": 15.3, "PW6B95-D3(BJ)": 3.8, "PBE0-D3(BJ)": 0.4, "r²SCAN-D4": -17.4}, {"member": "Ir(Me-amd)(CO)2 + H → Ir(CH3NC(CH2)NCH3)(CO)2 + H2 (Me-amd is N,N'-dimethylacetamidinate, C4H9N2)", "note": "Its own record has doubts.", "ωB97M-V": 32.7, "PW6B95-D3(BJ)": 22.1, "PBE0-D3(BJ)": 18.1, "r²SCAN-D4": -0.3}, {"member": "Ir(Me-amd)(CO)2 + H → Ir(CH3NC(CH3)NCH2)(CO)2 + H2 (Me-amd is N,N'-dimethylacetamidinate, C4H9N2)", "ωB97M-V": 13.4, "PW6B95-D3(BJ)": 1.6, "PBE0-D3(BJ)": -2.0, "r²SCAN-D4": -18.8}, {"member": "Ir(MeCp)(chd) + H → Ir(cyclo[C(CH2)CHCHCHCH])(chd) + H2 (MeCp is methylcyclopentadienyl, C6H7) (chd is 1,3-cyclohexadiene, C6H8)", "ωB97M-V": 31.0, "PW6B95-D3(BJ)": 18.7, "PBE0-D3(BJ)": 15.6, "r²SCAN-D4": -2.3}, {"member": "Ir(MeCp)(chd) + H → Ir(cyclo[CH2CHCHCHCHCH])(MeCp) + H2 (MeCp is methylcyclopentadienyl, C6H7) (chd is 1,3-cyclohexadiene, C6H8)", "ωB97M-V": 15.6, "PW6B95-D3(BJ)": 5.9, "PBE0-D3(BJ)": 1.9, "r²SCAN-D4": -14.8}, {"member": "Ir(MeCp)(cod) + H → Ir(cyclo[C(CH2)CHCHCHCH])(cod) + H2 (MeCp is methylcyclopentadienyl, C6H7) (cod is 1,5-cyclooctadiene, C8H12)", "ωB97M-V": 30.5, "PW6B95-D3(BJ)": 17.7, "PBE0-D3(BJ)": 14.4, "r²SCAN-D4": -3.8}, {"member": "Ir(MeCp)(cod) + H → Ir(cyclo[CH2CH2CHCHCH2CHCHCH])(MeCp) + H2 (MeCp is methylcyclopentadienyl, C6H7) (cod is 1,5-cyclooctadiene, C8H12)", "ωB97M-V": 15.7, "PW6B95-D3(BJ)": 4.5, "PBE0-D3(BJ)": 0.7, "r²SCAN-D4": -17.0}, {"member": "Ir(acac)(CO)2 + H → Ir(CH3C(O)CHC(CH2)O)(CO)2 + H2 (acac is acetylacetonate, C5H7O2)", "ωB97M-V": 30.2, "PW6B95-D3(BJ)": 19.1, "PBE0-D3(BJ)": 15.3, "r²SCAN-D4": -2.5}, {"member": "Ir(acac)(cod) + H → Ir(CH3C(O)CHC(CH2)O)(cod) + H2 (acac is acetylacetonate, C5H7O2) (cod is 1,5-cyclooctadiene, C8H12)", "ωB97M-V": 29.4, "PW6B95-D3(BJ)": 18.4, "PBE0-D3(BJ)": 14.4, "r²SCAN-D4": -3.6}, {"member": "Ir(acac)(cod) + H → Ir(cyclo[CH2CH2CHCHCH2CHCHCH])(acac) + H2 (acac is acetylacetonate, C5H7O2) (cod is 1,5-cyclooctadiene, C8H12)", "ωB97M-V": 17.0, "PW6B95-D3(BJ)": 6.2, "PBE0-D3(BJ)": 2.5, "r²SCAN-D4": -15.1}, {"member": "Ir(acac)3 + H → Ir(CH3C(O)CHC(CH2)O)(acac)2 + H2 (acac is acetylacetonate, C5H7O2)", "ωB97M-V": 29.0, "PW6B95-D3(BJ)": 17.9, "PBE0-D3(BJ)": 13.7, "r²SCAN-D4": -5.3}, {"member": "Ir(cod)Cp + H → Ir(cyclo[CH2CH2CHCHCH2CHCHCH])Cp + H2 (cod is 1,5-cyclooctadiene, C8H12) (Cp is cyclopentadienyl, C5H5)", "ωB97M-V": 15.9, "PW6B95-D3(BJ)": 4.6, "PBE0-D3(BJ)": 0.9, "r²SCAN-D4": -16.8}, {"member": "Mo((CH3)3CN)2(N(CH3)2)2 + H → Mo((CH3)3CN)2(CH3NCH2)(N(CH3)2) + H2", "ωB97M-V": 10.3, "PW6B95-D3(BJ)": -1.2, "PBE0-D3(BJ)": -4.4, "r²SCAN-D4": -21.0}, {"member": "Mo((CH3)3CN)2(N(CH3)2)2 + H → Mo(CH3C(CH2)(CH3)N)((CH3)3CN)(N(CH3)2)2 + H2", "note": "Its own record has doubts.", "ωB97M-V": 39.7, "PW6B95-D3(BJ)": 30.3, "PBE0-D3(BJ)": 26.6, "r²SCAN-D4": 8.8}, {"member": "Mo((CH3)3CN)2Cl2 + H → Mo(CH3C(CH2)(CH3)N)((CH3)3CN)Cl2 + H2", "note": "Its own record has doubts.", "ωB97M-V": 42.0, "PW6B95-D3(BJ)": 32.6, "PBE0-D3(BJ)": 29.0, "r²SCAN-D4": 11.3}, {"member": "Mo(N(CH3)2)4 + H → Mo(CH3NCH2)(N(CH3)2)3 + H2", "note": "Its own record has doubts.", "ωB97M-V": -59.9, "PW6B95-D3(BJ)": -68.6, "PBE0-D3(BJ)": -66.7, "r²SCAN-D4": -97.4}, {"member": "Mo(PhEt)2 + H → Mo(cyclo[C(CH2CH2)CHCHCHCHCH])(PhEt) + H2 (PhEt is ethylbenzene, C8H10)", "ωB97M-V": 43.1, "PW6B95-D3(BJ)": 33.3, "PBE0-D3(BJ)": 31.2, "r²SCAN-D4": 14.2}, {"member": "Mo(PhEt)2 + H → Mo(cyclo[C(CHCH3)CHCHCHCHCH])(PhEt) + H2 (PhEt is ethylbenzene, C8H10)", "ωB97M-V": 23.2, "PW6B95-D3(BJ)": 11.9, "PBE0-D3(BJ)": 8.8, "r²SCAN-D4": -8.8}, {"member": "Mo(PhMe)2 + H → Mo(cyclo[C(CH2)CHCHCHCHCH])(PhMe) + H2 (PhMe is toluene, C7H8)", "ωB97M-V": 32.1, "PW6B95-D3(BJ)": 20.7, "PBE0-D3(BJ)": 17.3, "r²SCAN-D4": -0.2}, {"member": "MoH2(EtCp)2 + H → MoH2(cyclo[C(CH2CH2)CHCHCHCH])(EtCp) + H2 (EtCp is ethylcyclopentadienyl, C7H9)", "ωB97M-V": 35.4, "PW6B95-D3(BJ)": 27.2, "PBE0-D3(BJ)": 23.3, "r²SCAN-D4": 7.0}, {"member": "MoH2(EtCp)2 + H → MoH2(cyclo[C(CHCH3)CHCHCHCH])(EtCp) + H2 (EtCp is ethylcyclopentadienyl, C7H9)", "ωB97M-V": 24.8, "PW6B95-D3(BJ)": 15.1, "PBE0-D3(BJ)": 10.9, "r²SCAN-D4": -6.7}, {"member": "MoO2(acac)2 + H → MoO2(CH3C(O)CHC(CH2)O)(acac) + H2 (acac is acetylacetonate, C5H7O2)", "ωB97M-V": 28.6, "PW6B95-D3(BJ)": 17.1, "PBE0-D3(BJ)": 13.9, "r²SCAN-D4": -3.7}, {"member": "Nb((CH3)3CN)(N(CH3)2)3 + H → Nb((CH3)3CN)(CH3NCH2)(N(CH3)2)2 + H2", "ωB97M-V": 13.9, "PW6B95-D3(BJ)": 3.4, "PBE0-D3(BJ)": -2.2, "r²SCAN-D4": -19.3}, {"member": "Nb((CH3)3CN)(N(CH3)2)3 + H → Nb(CH3C(CH2)(CH3)N)(N(CH3)2)3 + H2", "ωB97M-V": 42.2, "PW6B95-D3(BJ)": 33.8, "PBE0-D3(BJ)": 28.1, "r²SCAN-D4": 9.3}, {"member": "Nb(CH3)3Cl2 + H → Nb(CH2)(CH3)2Cl2 + H2", "note": "Its own record has doubts.", "ωB97M-V": 25.6, "PW6B95-D3(BJ)": 13.7, "PBE0-D3(BJ)": 10.1, "r²SCAN-D4": -6.9}, {"member": "Nb(CH3O)5 + H → Nb(CH3O)4(HCHO) + H2", "ωB97M-V": 20.0, "PW6B95-D3(BJ)": 10.1, "PBE0-D3(BJ)": 5.7, "r²SCAN-D4": -10.6}, {"member": "Nb(N(CH3)2)5 + H → Nb(CH3NCH2)(N(CH3)2)4 + H2", "ωB97M-V": 9.7, "PW6B95-D3(BJ)": -1.2, "PBE0-D3(BJ)": -5.5, "r²SCAN-D4": -22.7}, {"member": "Ni(EtCp)2 + H → Ni(cyclo[C(CH2CH2)CHCHCHCH])(EtCp) + H2 (EtCp is ethylcyclopentadienyl, C7H9) (Ni(EtCp)2 as a triplet)", "note": "Its own record has doubts.", "ωB97M-V": 39.6, "PW6B95-D3(BJ)": 30.8, "PBE0-D3(BJ)": 26.7, "r²SCAN-D4": 10.3}, {"member": "Ni(EtCp)2 + H → Ni(cyclo[C(CHCH3)CHCHCHCH])(EtCp) + H2 (EtCp is ethylcyclopentadienyl, C7H9) (Ni(EtCp)2 as a triplet)", "ωB97M-V": 58.9, "PW6B95-D3(BJ)": 55.4, "PBE0-D3(BJ)": 45.9, "r²SCAN-D4": -3.4}, {"member": "Ni(Me-amd)2 + H → Ni(CH3NC(CH2)NCH3)(Me-amd) + H2 (Me-amd is N,N'-dimethylacetamidinate, C4H9N2)", "ωB97M-V": 31.7, "PW6B95-D3(BJ)": 21.1, "PBE0-D3(BJ)": 16.2, "r²SCAN-D4": -6.6}, {"member": "Ni(Me-amd)2 + H → Ni(CH3NC(CH3)NCH2)(Me-amd) + H2 (Me-amd is N,N'-dimethylacetamidinate, C4H9N2)", "note": "Its own record has doubts.", "ωB97M-V": -2.4, "PW6B95-D3(BJ)": -16.6, "PBE0-D3(BJ)": -21.0, "r²SCAN-D4": -58.1}, {"member": "Ni(acac)2 + H → Ni(CH3C(O)CHC(CH2)O)(acac) + H2 (acac is acetylacetonate, C5H7O2) (Ni(acac)2 as a triplet) (Ni(CH3C(O)CHC(CH2)O)(acac) as a quartet)", "note": "Its own record has doubts.", "ωB97M-V": 29.0, "PW6B95-D3(BJ)": 18.4, "PBE0-D3(BJ)": 14.1, "r²SCAN-D4": -3.9}, {"member": "Ni(dmap)2 + H → Ni(CH3N(CH2)CH2CH(CH3)O)(dmap) + H2 (dmap is 1-dimethylamino-2-propoxide, C5H12NO)", "note": "Its own record has doubts.", "ωB97M-V": 29.1, "PW6B95-D3(BJ)": 18.3, "PBE0-D3(BJ)": 14.8, "r²SCAN-D4": -7.9}, {"member": "Ni(dmap)2 + H → Ni(CH3N(CH3)CH2C(CH3)O)(dmap) + H2 (dmap is 1-dimethylamino-2-propoxide, C5H12NO)", "ωB97M-V": 2.5, "PW6B95-D3(BJ)": -7.1, "PBE0-D3(BJ)": -9.6, "r²SCAN-D4": -28.3}, {"member": "Ni(dmap)2 + H → Ni(CH3N(CH3)CH2CH(CH2)O)(dmap) + H2 (dmap is 1-dimethylamino-2-propoxide, C5H12NO)", "note": "Its own record has doubts.", "ωB97M-V": 38.8, "PW6B95-D3(BJ)": 29.3, "PBE0-D3(BJ)": 25.0, "r²SCAN-D4": 6.6}, {"member": "Ni(dmap)2 + H → Ni(CH3N(CH3)CHCH(CH3)O)(dmap) + H2 (dmap is 1-dimethylamino-2-propoxide, C5H12NO)", "note": "Its own record has doubts.", "ωB97M-V": 28.4, "PW6B95-D3(BJ)": 17.1, "PBE0-D3(BJ)": 13.0, "r²SCAN-D4": -6.3}, {"member": "Ni(iPr-dad)2 + H → Ni(CH3CH(CH2)NCHCHNCH(CH3)CH3)(iPr-dad) + H2 (iPr-dad is 1,4-diisopropyl-1,4-diazabutadiene, C8H16N2)", "note": "Its own record has doubts.", "ωB97M-V": 35.8, "PW6B95-D3(BJ)": 24.5, "PBE0-D3(BJ)": 21.3, "r²SCAN-D4": 3.0}, {"member": "Ni(tmeda)Cl2 + H → Ni(CH3N(CH2)CH2CH2N(CH3)CH3)Cl2 + H2 (tmeda is tetramethylethylenediamine, C6H16N2) (Ni(tmeda)Cl2 as a triplet)", "note": "Its own record has doubts.", "ωB97M-V": 60.6, "PW6B95-D3(BJ)": 41.3, "PBE0-D3(BJ)": 39.4, "r²SCAN-D4": -13.7}, {"member": "Ni(tmeda)Cl2 + H → Ni(CH3N(CH3)CH2CHN(CH3)CH3)Cl2 + H2 (tmeda is tetramethylethylenediamine, C6H16N2) (Ni(tmeda)Cl2 as a triplet)", "note": "Its own record has doubts.", "ωB97M-V": 70.3, "PW6B95-D3(BJ)": 33.6, "PBE0-D3(BJ)": 43.6, "r²SCAN-D4": 9.5}, {"member": "Pt(CH3)2(CO)2 + H → Pt(CH2)(CH3)(CO)2 + H2", "ωB97M-V": 29.0, "PW6B95-D3(BJ)": 19.9, "PBE0-D3(BJ)": 15.8, "r²SCAN-D4": -0.9}, {"member": "Pt(CH3)2(cod) + H → Pt(CH2)(CH3)(cod) + H2 (cod is 1,5-cyclooctadiene, C8H12)", "ωB97M-V": 22.3, "PW6B95-D3(BJ)": 13.6, "PBE0-D3(BJ)": 9.0, "r²SCAN-D4": -7.2}, {"member": "Pt(CH3)2(cod) + H → Pt(cyclo[CH2CH2CHCHCH2CHCHCH])(CH3)2 + H2 (cod is 1,5-cyclooctadiene, C8H12)", "ωB97M-V": 18.2, "PW6B95-D3(BJ)": 7.3, "PBE0-D3(BJ)": 3.2, "r²SCAN-D4": -14.7}, {"member": "Pt(CH3)3Cp + H → Pt(CH2)(CH3)2Cp + H2 (Cp is cyclopentadienyl, C5H5)", "ωB97M-V": 27.8, "PW6B95-D3(BJ)": 19.5, "PBE0-D3(BJ)": 14.5, "r²SCAN-D4": -2.2}, {"member": "Pt(MeCp)(CH3)3 + H → Pt(MeCp)(CH2)(CH3)2 + H2 (MeCp is methylcyclopentadienyl, C6H7)", "ωB97M-V": 26.9, "PW6B95-D3(BJ)": 18.4, "PBE0-D3(BJ)": 13.5, "r²SCAN-D4": -3.1}, {"member": "Pt(MeCp)(CH3)3 + H → Pt(cyclo[C(CH2)CHCHCHCH])(CH3)3 + H2 (MeCp is methylcyclopentadienyl, C6H7)", "ωB97M-V": 27.6, "PW6B95-D3(BJ)": 16.2, "PBE0-D3(BJ)": 12.5, "r²SCAN-D4": -5.7}, {"member": "Pt(acac)2 + H → Pt(CH3C(O)CHC(CH2)O)(acac) + H2 (acac is acetylacetonate, C5H7O2)", "ωB97M-V": 29.9, "PW6B95-D3(BJ)": 19.0, "PBE0-D3(BJ)": 14.8, "r²SCAN-D4": -3.6}, {"member": "Rh(C2H4)2(acac) + H → Rh(CH3C(O)CHC(CH2)O)(C2H4)2 + H2 (acac is acetylacetonate, C5H7O2)", "ωB97M-V": 29.6, "PW6B95-D3(BJ)": 18.8, "PBE0-D3(BJ)": 14.9, "r²SCAN-D4": -3.0}, {"member": "Rh(EtCp)(CO)2 + H → Rh(cyclo[C(CH2CH2)CHCHCHCH])(CO)2 + H2 (EtCp is ethylcyclopentadienyl, C7H9)", "ωB97M-V": 40.5, "PW6B95-D3(BJ)": 32.3, "PBE0-D3(BJ)": 28.4, "r²SCAN-D4": 11.7}, {"member": "Rh(EtCp)(CO)2 + H → Rh(cyclo[C(CHCH3)CHCHCHCH])(CO)2 + H2 (EtCp is ethylcyclopentadienyl, C7H9)", "ωB97M-V": 22.4, "PW6B95-D3(BJ)": 11.9, "PBE0-D3(BJ)": 7.6, "r²SCAN-D4": -9.3}, {"member": "Rh(EtCp)(chd) + H → Rh(cyclo[C(CH2CH2)CHCHCHCH])(chd) + H2 (EtCp is ethylcyclopentadienyl, C7H9) (chd is 1,3-cyclohexadiene, C6H8)", "note": "Its own record has doubts.", "ωB97M-V": 38.6, "PW6B95-D3(BJ)": 30.2, "PBE0-D3(BJ)": 25.5, "r²SCAN-D4": 8.3}, {"member": "Rh(EtCp)(chd) + H → Rh(cyclo[C(CHCH3)CHCHCHCH])(chd) + H2 (EtCp is ethylcyclopentadienyl, C7H9) (chd is 1,3-cyclohexadiene, C6H8)", "ωB97M-V": 17.9, "PW6B95-D3(BJ)": 6.4, "PBE0-D3(BJ)": 1.4, "r²SCAN-D4": -17.5}, {"member": "Rh(EtCp)(chd) + H → Rh(cyclo[CH2CHCHCHCHCH])(EtCp) + H2 (EtCp is ethylcyclopentadienyl, C7H9) (chd is 1,3-cyclohexadiene, C6H8)", "ωB97M-V": 11.1, "PW6B95-D3(BJ)": -0.8, "PBE0-D3(BJ)": -4.5, "r²SCAN-D4": -22.6}, {"member": "Rh(EtCp)(cod) + H → Rh(cyclo[C(CH2CH2)CHCHCHCH])(cod) + H2 (EtCp is ethylcyclopentadienyl, C7H9) (cod is 1,5-cyclooctadiene, C8H12)", "ωB97M-V": 36.2, "PW6B95-D3(BJ)": 28.1, "PBE0-D3(BJ)": 24.1, "r²SCAN-D4": 7.5}, {"member": "Rh(EtCp)(cod) + H → Rh(cyclo[C(CHCH3)CHCHCHCH])(cod) + H2 (EtCp is ethylcyclopentadienyl, C7H9) (cod is 1,5-cyclooctadiene, C8H12)", "ωB97M-V": 16.3, "PW6B95-D3(BJ)": 5.0, "PBE0-D3(BJ)": 0.4, "r²SCAN-D4": -17.5}, {"member": "Rh(EtCp)(cod) + H → Rh(cyclo[CH2CH2CHCHCH2CHCHCH])(EtCp) + H2 (EtCp is ethylcyclopentadienyl, C7H9) (cod is 1,5-cyclooctadiene, C8H12)", "ωB97M-V": 14.4, "PW6B95-D3(BJ)": 2.5, "PBE0-D3(BJ)": -1.2, "r²SCAN-D4": -19.4}, {"member": "Rh(Me-amd)(CO)2 + H → Rh(CH3NC(CH2)NCH3)(CO)2 + H2 (Me-amd is N,N'-dimethylacetamidinate, C4H9N2)", "ωB97M-V": 32.2, "PW6B95-D3(BJ)": 22.0, "PBE0-D3(BJ)": 18.0, "r²SCAN-D4": 0.0}, {"member": "Rh(Me-amd)(CO)2 + H → Rh(CH3NC(CH3)NCH2)(CO)2 + H2 (Me-amd is N,N'-dimethylacetamidinate, C4H9N2)", "ωB97M-V": 12.0, "PW6B95-D3(BJ)": 0.0, "PBE0-D3(BJ)": -3.5, "r²SCAN-D4": -19.2}, {"member": "Rh(MeCp)(chd) + H → Rh(cyclo[C(CH2)CHCHCHCH])(chd) + H2 (MeCp is methylcyclopentadienyl, C6H7) (chd is 1,3-cyclohexadiene, C6H8)", "ωB97M-V": 27.4, "PW6B95-D3(BJ)": 14.5, "PBE0-D3(BJ)": 12.1, "r²SCAN-D4": -4.8}, {"member": "Rh(MeCp)(chd) + H → Rh(cyclo[CH2CHCHCHCHCH])(MeCp) + H2 (MeCp is methylcyclopentadienyl, C6H7) (chd is 1,3-cyclohexadiene, C6H8)", "ωB97M-V": 11.0, "PW6B95-D3(BJ)": -0.6, "PBE0-D3(BJ)": -4.4, "r²SCAN-D4": -22.3}, {"member": "Rh(acac)(cod) + H → Rh(CH3C(O)CHC(CH2)O)(cod) + H2 (acac is acetylacetonate, C5H7O2) (cod is 1,5-cyclooctadiene, C8H12)", "ωB97M-V": 29.3, "PW6B95-D3(BJ)": 18.3, "PBE0-D3(BJ)": 14.4, "r²SCAN-D4": -3.6}, {"member": "Rh(acac)(cod) + H → Rh(cyclo[CH2CH2CHCHCH2CHCHCH])(acac) + H2 (acac is acetylacetonate, C5H7O2) (cod is 1,5-cyclooctadiene, C8H12)", "ωB97M-V": 16.2, "PW6B95-D3(BJ)": 5.1, "PBE0-D3(BJ)": 1.1, "r²SCAN-D4": -16.9}, {"member": "Rh(acac)3 + H → Rh(CH3C(O)CHC(CH2)O)(acac)2 + H2 (acac is acetylacetonate, C5H7O2)", "ωB97M-V": 29.3, "PW6B95-D3(BJ)": 18.6, "PBE0-D3(BJ)": 14.6, "r²SCAN-D4": -3.8}, {"member": "Rh(cod)Cp + H → Rh(cyclo[CH2CH2CHCHCH2CHCHCH])Cp + H2 (cod is 1,5-cyclooctadiene, C8H12) (Cp is cyclopentadienyl, C5H5)", "ωB97M-V": 14.8, "PW6B95-D3(BJ)": 3.0, "PBE0-D3(BJ)": -0.8, "r²SCAN-D4": -18.8}, {"member": "Ru(C2H5)Cp(CO)2 + H → Ru(C2H4)Cp(CO)2 + H2 (Cp is cyclopentadienyl, C5H5)", "ωB97M-V": 21.3, "PW6B95-D3(BJ)": 10.5, "PBE0-D3(BJ)": 6.8, "r²SCAN-D4": -10.5}, {"member": "Ru(C2H5)Cp(CO)2 + H → Ru(CH3CH)Cp(CO)2 + H2 (Cp is cyclopentadienyl, C5H5)", "ωB97M-V": 13.3, "PW6B95-D3(BJ)": 5.9, "PBE0-D3(BJ)": 1.1, "r²SCAN-D4": -14.6}, {"member": "Ru(C6H6)(chd) + H → Ru(cyclo[CH2CHCHCHCHCH])(C6H6) + H2 (chd is 1,3-cyclohexadiene, C6H8) (C6H6 is benzene, C6H6)", "ωB97M-V": 12.5, "PW6B95-D3(BJ)": 3.4, "PBE0-D3(BJ)": -0.4, "r²SCAN-D4": -16.5}, {"member": "Ru(CH2CHCH2)2(cod) + H → Ru(cyclo[CH2CH2CHCHCH2CHCHCH])(CH2CHCH2)2 + H2 (cod is 1,5-cyclooctadiene, C8H12)", "ωB97M-V": 15.3, "PW6B95-D3(BJ)": 4.3, "PBE0-D3(BJ)": 0.4, "r²SCAN-D4": -17.2}, {"member": "Ru(CH2CHCHCH2)(PhEt) + H → Ru(cyclo[C(CH2CH2)CHCHCHCHCH])(CH2CHCHCH2) + H2 (PhEt is ethylbenzene, C8H10)", "ωB97M-V": 38.3, "PW6B95-D3(BJ)": 29.0, "PBE0-D3(BJ)": 26.3, "r²SCAN-D4": 11.1}, {"member": "Ru(CH2CHCHCH2)(PhEt) + H → Ru(cyclo[C(CHCH3)CHCHCHCHCH])(CH2CHCHCH2) + H2 (PhEt is ethylbenzene, C8H10)", "ωB97M-V": 21.0, "PW6B95-D3(BJ)": 9.1, "PBE0-D3(BJ)": 5.7, "r²SCAN-D4": -11.5}, {"member": "Ru(CH3)Cp(CO)2 + H → Ru(CH2)Cp(CO)2 + H2 (Cp is cyclopentadienyl, C5H5)", "ωB97M-V": 24.1, "PW6B95-D3(BJ)": 16.8, "PBE0-D3(BJ)": 12.5, "r²SCAN-D4": -3.2}, {"member": "Ru(EtCp)(dmpd) + H → Ru(CH3C(CH2)CHC(CH2)CH2)(EtCp) + H2 (dmpd is 2,4-dimethylpentadienyl, C7H11) (EtCp is ethylcyclopentadienyl, C7H9)", "ωB97M-V": 28.4, "PW6B95-D3(BJ)": 15.8, "PBE0-D3(BJ)": 12.9, "r²SCAN-D4": -5.6}, {"member": "Ru(EtCp)(dmpd) + H → Ru(cyclo[C(CH2CH2)CHCHCHCH])(dmpd) + H2 (dmpd is 2,4-dimethylpentadienyl, C7H11) (EtCp is ethylcyclopentadienyl, C7H9)", "ωB97M-V": 37.2, "PW6B95-D3(BJ)": 27.6, "PBE0-D3(BJ)": 24.7, "r²SCAN-D4": 8.6}, {"member": "Ru(EtCp)(dmpd) + H → Ru(cyclo[C(CHCH3)CHCHCHCH])(dmpd) + H2 (dmpd is 2,4-dimethylpentadienyl, C7H11) (EtCp is ethylcyclopentadienyl, C7H9)", "ωB97M-V": 23.4, "PW6B95-D3(BJ)": 11.9, "PBE0-D3(BJ)": 8.0, "r²SCAN-D4": -8.6}, {"member": "Ru(EtCp)2 + H → Ru(cyclo[C(CH2CH2)CHCHCHCH])(EtCp) + H2 (EtCp is ethylcyclopentadienyl, C7H9)", "ωB97M-V": 35.4, "PW6B95-D3(BJ)": 26.0, "PBE0-D3(BJ)": 23.7, "r²SCAN-D4": 7.6}, {"member": "Ru(EtCp)2 + H → Ru(cyclo[C(CHCH3)CHCHCHCH])(EtCp) + H2 (EtCp is ethylcyclopentadienyl, C7H9)", "ωB97M-V": 23.1, "PW6B95-D3(BJ)": 11.4, "PBE0-D3(BJ)": 8.6, "r²SCAN-D4": -8.6}, {"member": "Ru(Me-amd)2(CO)2 + H → Ru(CH3NC(CH2)NCH3)(Me-amd)(CO)2 + H2 (Me-amd is N,N'-dimethylacetamidinate, C4H9N2)", "ωB97M-V": 31.5, "PW6B95-D3(BJ)": 20.7, "PBE0-D3(BJ)": 16.3, "r²SCAN-D4": -2.6}, {"member": "Ru(Me-amd)2(CO)2 + H → Ru(CH3NC(CH3)NCH2)(Me-amd)(CO)2 + H2 (Me-amd is N,N'-dimethylacetamidinate, C4H9N2)", "ωB97M-V": 7.0, "PW6B95-D3(BJ)": -5.9, "PBE0-D3(BJ)": -10.3, "r²SCAN-D4": -26.8}, {"member": "Ru(MeCp)2 + H → Ru(cyclo[C(CH2)CHCHCHCH])(MeCp) + H2 (MeCp is methylcyclopentadienyl, C6H7)", "ωB97M-V": 33.0, "PW6B95-D3(BJ)": 22.3, "PBE0-D3(BJ)": 19.0, "r²SCAN-D4": 1.6}, {"member": "Ru(PhEt)(chd) + H → Ru(cyclo[C(CH2CH2)CHCHCHCHCH])(chd) + H2 (PhEt is ethylbenzene, C8H10) (chd is 1,3-cyclohexadiene, C6H8)", "ωB97M-V": 39.5, "PW6B95-D3(BJ)": 30.5, "PBE0-D3(BJ)": 26.7, "r²SCAN-D4": 9.4}, {"member": "Ru(PhEt)(chd) + H → Ru(cyclo[C(CHCH3)CHCHCHCHCH])(chd) + H2 (PhEt is ethylbenzene, C8H10) (chd is 1,3-cyclohexadiene, C6H8)", "ωB97M-V": 25.4, "PW6B95-D3(BJ)": 13.8, "PBE0-D3(BJ)": 10.8, "r²SCAN-D4": -6.3}, {"member": "Ru(PhEt)(chd) + H → Ru(cyclo[CH2CHCHCHCHCH])(PhEt) + H2 (PhEt is ethylbenzene, C8H10) (chd is 1,3-cyclohexadiene, C6H8)", "ωB97M-V": 11.1, "PW6B95-D3(BJ)": 1.3, "PBE0-D3(BJ)": -2.1, "r²SCAN-D4": -18.1}, {"member": "Ru(acac)2(CO)2 + H → Ru(CH3C(O)CHC(CH2)O)(acac)(CO)2 + H2 (acac is acetylacetonate, C5H7O2)", "ωB97M-V": 29.9, "PW6B95-D3(BJ)": 19.2, "PBE0-D3(BJ)": 15.4, "r²SCAN-D4": -2.3}, {"member": "Ru(acac)3 + H → Ru(CH3C(O)CHC(CH2)O)(acac)2 + H2 (acac is acetylacetonate, C5H7O2) (Ru(CH3C(O)CHC(CH2)O)(acac)2 as a triplet)", "ωB97M-V": 28.9, "PW6B95-D3(BJ)": 17.1, "PBE0-D3(BJ)": 12.3, "r²SCAN-D4": -8.7}, {"member": "Ru(chd)(CO)3 + H → Ru(cyclo[CH2CHCHCHCHCH])(CO)3 + H2 (chd is 1,3-cyclohexadiene, C6H8)", "ωB97M-V": 13.9, "PW6B95-D3(BJ)": 3.6, "PBE0-D3(BJ)": -0.3, "r²SCAN-D4": -17.1}, {"member": "Ru(cod)(CO)3 + H → Ru(cyclo[CH2CH2CHCHCH2CHCHCH])(CO)3 + H2 (cod is 1,5-cyclooctadiene, C8H12)", "ωB97M-V": 13.5, "PW6B95-D3(BJ)": 1.6, "PBE0-D3(BJ)": -1.8, "r²SCAN-D4": -19.5}, {"member": "Ru(cymene)(chd) + H → Ru(cyclo[C(C(CH3)2)CHCHC(CH3)CHCH])(chd) + H2 (cymene is p-cymene, C10H14) (chd is 1,3-cyclohexadiene, C6H8)", "ωB97M-V": 16.8, "PW6B95-D3(BJ)": 6.5, "PBE0-D3(BJ)": 3.0, "r²SCAN-D4": -14.6}, {"member": "Ru(cymene)(chd) + H → Ru(cyclo[C(CH(CH2)(CH3))CHCHC(CH3)CHCH])(chd) + H2 (cymene is p-cymene, C10H14) (chd is 1,3-cyclohexadiene, C6H8)", "ωB97M-V": 38.6, "PW6B95-D3(BJ)": 30.3, "PBE0-D3(BJ)": 26.2, "r²SCAN-D4": 9.7}, {"member": "Ru(cymene)(chd) + H → Ru(cyclo[C(CH(CH3)2)CHCHC(CH2)CHCH])(chd) + H2 (cymene is p-cymene, C10H14) (chd is 1,3-cyclohexadiene, C6H8)", "ωB97M-V": 27.0, "PW6B95-D3(BJ)": 13.6, "PBE0-D3(BJ)": 9.8, "r²SCAN-D4": -9.6}, {"member": "Ru(cymene)(chd) + H → Ru(cyclo[CH2CHCHCHCHCH])(cymene) + H2 (cymene is p-cymene, C10H14) (chd is 1,3-cyclohexadiene, C6H8)", "ωB97M-V": 11.7, "PW6B95-D3(BJ)": 2.1, "PBE0-D3(BJ)": -1.7, "r²SCAN-D4": -17.9}, {"member": "Ru(cymene)(tmm) + H → Ru(cyclo[C(C(CH3)2)CHCHC(CH3)CHCH])(tmm) + H2 (tmm is trimethylenemethane, C4H6) (cymene is p-cymene, C10H14)", "ωB97M-V": 15.8, "PW6B95-D3(BJ)": 5.3, "PBE0-D3(BJ)": 0.1, "r²SCAN-D4": -17.8}, {"member": "Ru(cymene)(tmm) + H → Ru(cyclo[C(CH(CH2)(CH3))CHCHC(CH3)CHCH])(tmm) + H2 (tmm is trimethylenemethane, C4H6) (cymene is p-cymene, C10H14)", "ωB97M-V": 38.6, "PW6B95-D3(BJ)": 29.2, "PBE0-D3(BJ)": 25.6, "r²SCAN-D4": 8.1}, {"member": "Ru(cymene)(tmm) + H → Ru(cyclo[C(CH(CH3)2)CHCHC(CH2)CHCH])(tmm) + H2 (tmm is trimethylenemethane, C4H6) (cymene is p-cymene, C10H14)", "ωB97M-V": 27.2, "PW6B95-D3(BJ)": 14.1, "PBE0-D3(BJ)": 10.2, "r²SCAN-D4": -9.3}, {"member": "Ru(dmbd)(CO)3 + H → Ru(CH3C(CH2)C(CH2)CH2)(CO)3 + H2 (dmbd is 2,3-dimethylbutadiene, C6H10)", "ωB97M-V": 31.9, "PW6B95-D3(BJ)": 22.6, "PBE0-D3(BJ)": 19.3, "r²SCAN-D4": 2.3}, {"member": "Ru(dmpd)2 + H → Ru(CH3C(CH2)CHC(CH2)CH2)(dmpd) + H2 (dmpd is 2,4-dimethylpentadienyl, C7H11)", "ωB97M-V": 33.9, "PW6B95-D3(BJ)": 23.0, "PBE0-D3(BJ)": 18.4, "r²SCAN-D4": 0.7}, {"member": "Sb(N(CH3)2)3 + H → Sb(CH3NCH2)(N(CH3)2)2 + H2", "ωB97M-V": 8.6, "PW6B95-D3(BJ)": -2.5, "PBE0-D3(BJ)": -5.8, "r²SCAN-D4": -23.1}, {"member": "Sc(Me-amd)3 + H → Sc(CH3NC(CH2)NCH3)(Me-amd)2 + H2 (Me-amd is N,N'-dimethylacetamidinate, C4H9N2)", "ωB97M-V": 31.2, "PW6B95-D3(BJ)": 20.8, "PBE0-D3(BJ)": 17.4, "r²SCAN-D4": -0.4}, {"member": "Sc(Me-amd)3 + H → Sc(CH3NC(CH3)NCH2)(Me-amd)2 + H2 (Me-amd is N,N'-dimethylacetamidinate, C4H9N2)", "ωB97M-V": 6.2, "PW6B95-D3(BJ)": -6.9, "PBE0-D3(BJ)": -10.1, "r²SCAN-D4": -25.4}, {"member": "Sc(Me-amd)Cp2 + H → Sc(CH3NC(CH2)NCH3)Cp2 + H2 (Me-amd is N,N'-dimethylacetamidinate, C4H9N2) (Cp is cyclopentadienyl, C5H5)", "ωB97M-V": 31.1, "PW6B95-D3(BJ)": 21.0, "PBE0-D3(BJ)": 17.3, "r²SCAN-D4": -1.2}, {"member": "Sc(Me-amd)Cp2 + H → Sc(CH3NC(CH3)NCH2)Cp2 + H2 (Me-amd is N,N'-dimethylacetamidinate, C4H9N2) (Cp is cyclopentadienyl, C5H5)", "ωB97M-V": 8.1, "PW6B95-D3(BJ)": -4.3, "PBE0-D3(BJ)": -7.8, "r²SCAN-D4": -24.7}, {"member": "Sc(N(CH3)2)3 + H → Sc(CH3NCH2)(N(CH3)2)2 + H2", "note": "Its own record has doubts.", "ωB97M-V": -28.2, "PW6B95-D3(BJ)": -42.3, "PBE0-D3(BJ)": -42.8, "r²SCAN-D4": -66.1}, {"member": "Sc(acac)3 + H → Sc(CH3C(O)CHC(CH2)O)(acac)2 + H2 (acac is acetylacetonate, C5H7O2)", "ωB97M-V": 29.3, "PW6B95-D3(BJ)": 18.4, "PBE0-D3(BJ)": 14.5, "r²SCAN-D4": -3.3}, {"member": "Si(CH3)3(N(CH3)2) + H → Si(CH2)(CH3)2(N(CH3)2) + H2", "ωB97M-V": 35.0, "PW6B95-D3(BJ)": 25.7, "PBE0-D3(BJ)": 22.0, "r²SCAN-D4": 4.6}, {"member": "Si(CH3)3(N(CH3)2) + H → Si(CH3)3(N(CH2)(CH3)) + H2", "ωB97M-V": 9.7, "PW6B95-D3(BJ)": -1.2, "PBE0-D3(BJ)": -5.3, "r²SCAN-D4": -22.3}, {"member": "Si(CH3)4 + H → Si(CH2)(CH3)3 + H2", "ωB97M-V": 36.7, "PW6B95-D3(BJ)": 28.1, "PBE0-D3(BJ)": 24.4, "r²SCAN-D4": 8.0}, {"member": "Si(OCH3)4 + H → Si(OCH2)(OCH3)3 + H2", "ωB97M-V": 27.0, "PW6B95-D3(BJ)": 17.4, "PBE0-D3(BJ)": 13.3, "r²SCAN-D4": -2.9}, {"member": "SiCl(CH3)3 + H → SiCl(CH2)(CH3)2 + H2", "ωB97M-V": 38.5, "PW6B95-D3(BJ)": 29.8, "PBE0-D3(BJ)": 26.1, "r²SCAN-D4": 9.9}, {"member": "SiH(CH3)3 + H → SiH(CH2)(CH3)2 + H2", "ωB97M-V": 36.8, "PW6B95-D3(BJ)": 28.4, "PBE0-D3(BJ)": 24.5, "r²SCAN-D4": 8.2}, {"member": "SiH(N(CH3)2)3 + H → SiH(N(CH2)(CH3))(N(CH3)2)2 + H2", "ωB97M-V": 10.8, "PW6B95-D3(BJ)": -0.4, "PBE0-D3(BJ)": -4.3, "r²SCAN-D4": -21.0}, {"member": "SiH3N(CH3)2 + H → SiH3N(CH2)(CH3) + H2", "ωB97M-V": 14.3, "PW6B95-D3(BJ)": 4.0, "PBE0-D3(BJ)": -0.1, "r²SCAN-D4": -17.1}, {"member": "Sn(CH3)4 + H → Sn(CH2)(CH3)3 + H2", "ωB97M-V": 39.1, "PW6B95-D3(BJ)": 30.6, "PBE0-D3(BJ)": 26.8, "r²SCAN-D4": 10.5}, {"member": "Sn(N(CH3)2)4 + H → Sn(CH3NCH2)(N(CH3)2)3 + H2", "ωB97M-V": 8.0, "PW6B95-D3(BJ)": -3.3, "PBE0-D3(BJ)": -7.0, "r²SCAN-D4": -24.0}, {"member": "Ta((CH3)3CN)(N(CH3)2)3 + H → Ta((CH3)3CN)(CH3NCH2)(N(CH3)2)2 + H2", "ωB97M-V": 15.5, "PW6B95-D3(BJ)": 5.1, "PBE0-D3(BJ)": -0.1, "r²SCAN-D4": -17.5}, {"member": "Ta((CH3)3CN)(N(CH3)2)3 + H → Ta(CH3C(CH2)(CH3)N)(N(CH3)2)3 + H2", "ωB97M-V": 41.2, "PW6B95-D3(BJ)": 32.9, "PBE0-D3(BJ)": 27.4, "r²SCAN-D4": 8.6}, {"member": "Ta(CH3)3Cl2 + H → Ta(CH2)(CH3)2Cl2 + H2", "ωB97M-V": 28.7, "PW6B95-D3(BJ)": 19.8, "PBE0-D3(BJ)": 16.0, "r²SCAN-D4": 0.1}, {"member": "Ta(CH3O)5 + H → Ta(CH3O)4(HCHO) + H2", "ωB97M-V": 20.8, "PW6B95-D3(BJ)": 10.9, "PBE0-D3(BJ)": 6.8, "r²SCAN-D4": -9.6}, {"member": "Ta(N(CH3)2)5 + H → Ta(CH3NCH2)(N(CH3)2)4 + H2", "ωB97M-V": 9.8, "PW6B95-D3(BJ)": -1.4, "PBE0-D3(BJ)": -5.4, "r²SCAN-D4": -22.4}, {"member": "Ti(CH3)2Cp2 + H → Ti(CH2)(CH3)Cp2 + H2 (Cp is cyclopentadienyl, C5H5)", "ωB97M-V": 20.2, "PW6B95-D3(BJ)": 9.7, "PBE0-D3(BJ)": 5.9, "r²SCAN-D4": -11.6}, {"member": "Ti(CH3)Cl3 + H → Ti(CH2)Cl3 + H2", "ωB97M-V": 30.9, "PW6B95-D3(BJ)": 19.9, "PBE0-D3(BJ)": 16.0, "r²SCAN-D4": -1.6}, {"member": "Ti(CH3CH(CH3)O)4 + H → Ti(CH3CH(CH2)O)(CH3CH(CH3)O)3 + H2", "ωB97M-V": 39.1, "PW6B95-D3(BJ)": 30.1, "PBE0-D3(BJ)": 26.1, "r²SCAN-D4": 9.6}, {"member": "Ti(CH3CH(CH3)O)4 + H → Ti(CH3CH(CH3)O)3(CH3C(CH3)O) + H2", "ωB97M-V": 9.0, "PW6B95-D3(BJ)": -1.4, "PBE0-D3(BJ)": -6.4, "r²SCAN-D4": -22.8}, {"member": "Ti(N(CH3)2)2Cl2 + H → Ti(CH3NCH2)(N(CH3)2)Cl2 + H2", "ωB97M-V": 17.7, "PW6B95-D3(BJ)": 5.8, "PBE0-D3(BJ)": 1.6, "r²SCAN-D4": -16.2}, {"member": "Ti(N(CH3)2)3Cp + H → Ti(CH3NCH2)(N(CH3)2)2Cp + H2 (Cp is cyclopentadienyl, C5H5)", "ωB97M-V": 6.7, "PW6B95-D3(BJ)": -6.1, "PBE0-D3(BJ)": -8.1, "r²SCAN-D4": -24.6}, {"member": "Ti(N(CH3)2)4 + H → Ti(CH3NCH2)(N(CH3)2)3 + H2", "ωB97M-V": 10.0, "PW6B95-D3(BJ)": -1.6, "PBE0-D3(BJ)": -5.3, "r²SCAN-D4": -22.8}, {"member": "V(N(CH3)2)4 + H → V(CH3NCH2)(N(CH3)2)3 + H2 (V(CH3NCH2)(N(CH3)2)3 as a triplet)", "note": "Its own record has doubts.", "ωB97M-V": 8.8, "PW6B95-D3(BJ)": -2.9, "PBE0-D3(BJ)": -6.8, "r²SCAN-D4": -24.2}, {"member": "W((CH3)3CN)2(N(CH3)2)2 + H → W((CH3)3CN)2(CH3NCH2)(N(CH3)2) + H2", "ωB97M-V": 13.0, "PW6B95-D3(BJ)": 1.7, "PBE0-D3(BJ)": -1.9, "r²SCAN-D4": -18.9}, {"member": "W((CH3)3CN)2(N(CH3)2)2 + H → W(CH3C(CH2)(CH3)N)((CH3)3CN)(N(CH3)2)2 + H2", "ωB97M-V": 39.6, "PW6B95-D3(BJ)": 30.5, "PBE0-D3(BJ)": 26.8, "r²SCAN-D4": 9.0}, {"member": "W(CH3)6 + H → W(CH2)(CH3)5 + H2", "note": "Its own record has doubts.", "ωB97M-V": 21.6, "PW6B95-D3(BJ)": 12.5, "PBE0-D3(BJ)": 8.4, "r²SCAN-D4": -7.3}, {"member": "Zn(C2H5)2 + H → Zn(C2H4)(C2H5) + H2", "ωB97M-V": 23.6, "PW6B95-D3(BJ)": 14.3, "PBE0-D3(BJ)": 10.6, "r²SCAN-D4": -5.8}, {"member": "Zn(C2H5)2 + H → Zn(CH3CH)(C2H5) + H2", "ωB97M-V": 20.7, "PW6B95-D3(BJ)": 12.0, "PBE0-D3(BJ)": 7.6, "r²SCAN-D4": -8.9}, {"member": "Zn(CH3)2 + H → Zn(CH2)(CH3) + H2", "ωB97M-V": 33.6, "PW6B95-D3(BJ)": 25.2, "PBE0-D3(BJ)": 21.4, "r²SCAN-D4": 5.1}, {"member": "Zr(N(CH3)2)4 + H → Zr(CH3NCH2)(N(CH3)2)3 + H2", "ωB97M-V": 10.1, "PW6B95-D3(BJ)": -1.5, "PBE0-D3(BJ)": -5.2, "r²SCAN-D4": -21.9}], "agreement": {"margin": 4.0, "all methods": {"on_each_member's_sign": {"agree": 36, "disagree": 94, "too_close_to_tell": 48}, "on_each_pair's_order": {"agree": 11343, "disagree": 498, "too_close_to_tell": 3912}}, "PW6B95-D3(BJ) against ωB97M-V": {"on_each_member's_sign": {"agree": 139, "disagree": 6, "too_close_to_tell": 33}, "on_each_pair's_order": {"agree": 12200, "disagree": 54, "too_close_to_tell": 3499}, "mean_difference": -11.0, "mean_absolute_difference_as_percent_of_the_mean_size": 41.9, "mean_absolute_difference_in_changes_between_members_as_percent_of_their_mean_size": 15.7}, "PBE0-D3(BJ) against ωB97M-V": {"on_each_member's_sign": {"agree": 119, "disagree": 21, "too_close_to_tell": 38}, "on_each_pair's_order": {"agree": 12244, "disagree": 25, "too_close_to_tell": 3484}, "mean_difference": -14.8, "mean_absolute_difference_as_percent_of_the_mean_size": 56.4, "mean_absolute_difference_in_changes_between_members_as_percent_of_their_mean_size": 14.2}, "r²SCAN-D4 against ωB97M-V": {"on_each_member's_sign": {"agree": 36, "disagree": 94, "too_close_to_tell": 48}, "on_each_pair's_order": {"agree": 11401, "disagree": 491, "too_close_to_tell": 3861}, "mean_difference": -34.0, "mean_absolute_difference_as_percent_of_the_mean_size": 129.9, "mean_absolute_difference_in_changes_between_members_as_percent_of_their_mean_size": 38.5}}}]}